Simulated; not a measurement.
{"series": "Reactions with OH in the gas: abstraction, at a precursor's C–H", "what_changes": "the precursor, which may be a fragment of one or the product of its earlier exchanges, and may never have been made", "about": "These values are gathered from the members' own records, and the series may have further members that aren't given here. A pair of members is compared in the methods that have both. The methods disagree on it if two put it in opposite orders, each by more than any stated margin, and it's otherwise too close to tell if one is within that margin. Signs are counted likewise. A percentage is null where the mean size is within the margin. Agreement between methods doesn't show that they're right.", "quantities": [{"quantity": "the reaction's enthalpy at 298 K, in kJ/mol", "methods_and_checks": ["Single points in def2-TZVPD in PySCF, on ωB97X-D3(BJ) structures (or in a few cases ωB97X-V's) that the learned potential OrbMol-v2 proposed, with harmonic thermal terms. Each is one reaction of free molecules in the gas, which was listed by rule, and the pair may react faster in another way. Against measurements on small molecules, ωB97M-V missed three of our five marks. Its reaction enthalpies are off by 7 kJ/mol on average (8%) in 27 cases with no transition metal, which passed, and by 20 (24%) in 14 with one, which missed. Its 16 rates of abstraction are off threefold on average, which passed. Its 12 other rates are off twentyfold, and their changes between like cases by 106%, which missed. The worst are its only two of transition metals: Ti(NMe2)4 with NH3 is ten million times too slow, for no known reason, and Fe(CO)4 with H2, which changes spin, 20,000 times too fast. Its 20 activation energies are off by 7 kJ/mol (42%), which missed. In that order CCSD(T), which lacks that Ti case, is off by 6%, 16%, elevenfold, eightfold and 21%. Four more cases have no calculated rate. Nearly all the rates are of silanes and germanes, and none is of Mo, W, Ru, Rh or Ir, nor of an exchange between centres, a silylation, an addition to an oxo or a transfer of O."], "members": [{"member": "Al(C2H5)3 + OH → Al(C2H4)(C2H5)2 + H2O", "note": "Its own record has doubts.", "ωB97M-V": -129.9, "PW6B95-D3(BJ)": -138.3, "PBE0-D3(BJ)": -134.1, "r²SCAN-D4": -138.5}, {"member": "Al(C2H5)3 + OH → Al(CH3CH)(C2H5)2 + H2O", "note": "Its own record has doubts.", "ωB97M-V": -103.8, "PW6B95-D3(BJ)": -105.0, "PBE0-D3(BJ)": -105.4, "r²SCAN-D4": -111.7}, {"member": "Al(CH3)2Cl + OH → Al(CH2)(CH3)Cl + H2O", "note": "Its own record has doubts.", "ωB97M-V": -75.7, "PW6B95-D3(BJ)": -74.1, "PBE0-D3(BJ)": -75.7, "r²SCAN-D4": -81.5}, {"member": "Al(CH3)3 + OH → Al(CH2)(CH3)2 + H2O", "note": "Its own record has doubts.", "ωB97M-V": -79.0, "PW6B95-D3(BJ)": -77.4, "PBE0-D3(BJ)": -78.9, "r²SCAN-D4": -84.3}, {"member": "Al(CH3CH(CH3)O)(CH3)2 + OH → Al(CH3C(CH3)O)(CH3)2 + H2O", "ωB97M-V": -104.0, "PW6B95-D3(BJ)": -110.6, "PBE0-D3(BJ)": -111.2, "r²SCAN-D4": -115.5}, {"member": "Al(CH3CH(CH3)O)(CH3)2 + OH → Al(CH3CH(CH2)O)(CH3)2 + H2O", "note": "Its own record has doubts.", "ωB97M-V": -60.9, "PW6B95-D3(BJ)": -61.1, "PBE0-D3(BJ)": -63.8, "r²SCAN-D4": -69.8}, {"member": "Al(CH3CH(CH3)O)(CH3)2 + OH → Al(CH3CH(CH3)O)(CH2)(CH3) + H2O", "note": "Its own record has doubts.", "ωB97M-V": -75.2, "PW6B95-D3(BJ)": -73.8, "PBE0-D3(BJ)": -75.3, "r²SCAN-D4": -81.0}, {"member": "Al(N(CH3)2)3 + OH → Al(CH3NCH2)(N(CH3)2)2 + H2O", "note": "Its own record has doubts.", "ωB97M-V": -112.8, "PW6B95-D3(BJ)": -114.9, "PBE0-D3(BJ)": -113.8, "r²SCAN-D4": -117.8}, {"member": "AlH(CH3)2 + OH → AlH(CH2)(CH3) + H2O", "note": "Its own record has doubts.", "ωB97M-V": -79.2, "PW6B95-D3(BJ)": -77.6, "PBE0-D3(BJ)": -79.0, "r²SCAN-D4": -84.4}, {"member": "B(CH3)3 + OH → B(CH2)(CH3)2 + H2O", "ωB97M-V": -88.9, "PW6B95-D3(BJ)": -87.8, "PBE0-D3(BJ)": -88.5, "r²SCAN-D4": -92.3}, {"member": "Co(EtCp)2 + OH → Co(cyclo[C(CH2CH2)CHCHCHCH])(EtCp) + H2O (EtCp is ethylcyclopentadienyl, C7H9) (Co(cyclo[C(CH2CH2)CHCHCHCH])(EtCp) as a triplet)", "note": "Its own record has doubts.", "ωB97M-V": -67.9, "PW6B95-D3(BJ)": -67.5, "PBE0-D3(BJ)": -70.8, "r²SCAN-D4": -77.8}, {"member": "Co(EtCp)2 + OH → Co(cyclo[C(CHCH3)CHCHCHCH])(EtCp) + H2O (EtCp is ethylcyclopentadienyl, C7H9) (Co(cyclo[C(CHCH3)CHCHCHCH])(EtCp) as a triplet)", "note": "Its own record has doubts.", "ωB97M-V": -127.7, "PW6B95-D3(BJ)": -127.5, "PBE0-D3(BJ)": -136.9, "r²SCAN-D4": -128.3}, {"member": "Co(Me-amd)2 + OH → Co(CH3NC(CH2)NCH3)(Me-amd) + H2O (Me-amd is N,N'-dimethylacetamidinate, C4H9N2) (Co(Me-amd)2 as a quartet) (Co(CH3NC(CH2)NCH3)(Me-amd) as a quintet)", "note": "Its own record has doubts.", "ωB97M-V": -80.1, "PW6B95-D3(BJ)": -82.3, "PBE0-D3(BJ)": -83.4, "r²SCAN-D4": -91.7}, {"member": "Co(Me-amd)2 + OH → Co(CH3NC(CH3)NCH2)(Me-amd) + H2O (Me-amd is N,N'-dimethylacetamidinate, C4H9N2) (Co(Me-amd)2 as a quartet) (Co(CH3NC(CH3)NCH2)(Me-amd) as a triplet)", "note": "Its own record has doubts.", "ωB97M-V": -136.4, "PW6B95-D3(BJ)": -143.9, "PBE0-D3(BJ)": -135.6, "r²SCAN-D4": -166.1}, {"member": "Co(acac)2 + OH → Co(CH3C(O)CHC(CH2)O)(acac) + H2O (acac is acetylacetonate, C5H7O2) (Co(acac)2 as a quartet) (Co(CH3C(O)CHC(CH2)O)(acac) as a quintet)", "ωB97M-V": -95.6, "PW6B95-D3(BJ)": -100.7, "PBE0-D3(BJ)": -100.7, "r²SCAN-D4": -111.3}, {"member": "Co(acac)3 + OH → Co(CH3C(O)CHC(CH2)O)(acac)2 + H2O (acac is acetylacetonate, C5H7O2)", "note": "Its own record has doubts.", "ωB97M-V": -91.8, "PW6B95-D3(BJ)": -95.8, "PBE0-D3(BJ)": -96.0, "r²SCAN-D4": -105.0}, {"member": "Co(iPr-amd)2 + OH → Co(CH3CH(CH3)NC(CH2)NCH(CH3)CH3)(iPr-amd) + H2O (iPr-amd is N,N'-diisopropylacetamidinate, C8H17N2) (Co(iPr-amd)2 as a quartet) (Co(CH3CH(CH3)NC(CH2)NCH(CH3)CH3)(iPr-amd) as a quintet)", "note": "Its own record has doubts.", "ωB97M-V": -80.5, "PW6B95-D3(BJ)": -83.1, "PBE0-D3(BJ)": -84.2, "r²SCAN-D4": -92.3}, {"member": "Co(iPr-amd)2 + OH → Co(CH3CH(CH3)NC(CH3)NC(CH3)CH3)(iPr-amd) + H2O (iPr-amd is N,N'-diisopropylacetamidinate, C8H17N2) (Co(iPr-amd)2 as a quartet) (Co(CH3CH(CH3)NC(CH3)NC(CH3)CH3)(iPr-amd) as a triplet)", "note": "Its own record has doubts.", "ωB97M-V": -145.9, "PW6B95-D3(BJ)": -156.2, "PBE0-D3(BJ)": -147.8, "r²SCAN-D4": -180.6}, {"member": "Co(tmeda)Cl2 + OH → Co(CH3N(CH2)CH2CH2N(CH3)CH3)Cl2 + H2O (tmeda is tetramethylethylenediamine, C6H16N2) (Co(tmeda)Cl2 as a quartet) (Co(CH3N(CH2)CH2CH2N(CH3)CH3)Cl2 as a triplet)", "note": "Its own record has doubts.", "ωB97M-V": -124.8, "PW6B95-D3(BJ)": -137.5, "PBE0-D3(BJ)": -130.3, "r²SCAN-D4": -166.6}, {"member": "Co(tmeda)Cl2 + OH → Co(CH3N(CH3)CH2CHN(CH3)CH3)Cl2 + H2O (tmeda is tetramethylethylenediamine, C6H16N2) (Co(tmeda)Cl2 as a quartet) (Co(CH3N(CH3)CH2CHN(CH3)CH3)Cl2 as a triplet)", "note": "Its own record has doubts.", "ωB97M-V": -93.5, "PW6B95-D3(BJ)": -113.7, "PBE0-D3(BJ)": -105.6, "r²SCAN-D4": -126.7}, {"member": "Cu(Me-amd) + OH → Cu(CH3NC(CH2)NCH3) + H2O (Me-amd is N,N'-dimethylacetamidinate, C4H9N2)", "note": "Its own record has doubts.", "ωB97M-V": -85.0, "PW6B95-D3(BJ)": -88.1, "PBE0-D3(BJ)": -89.4, "r²SCAN-D4": -100.3}, {"member": "Cu(Me-amd) + OH → Cu(CH3NC(CH3)NCH2) + H2O (Me-amd is N,N'-dimethylacetamidinate, C4H9N2)", "note": "Its own record has doubts.", "ωB97M-V": -154.6, "PW6B95-D3(BJ)": -165.5, "PBE0-D3(BJ)": -166.5, "r²SCAN-D4": -189.1}, {"member": "Cu(P(CH3)3)(acac) + OH → Cu(CH3C(O)CHC(CH2)O)(P(CH3)3) + H2O (acac is acetylacetonate, C5H7O2)", "ωB97M-V": -93.4, "PW6B95-D3(BJ)": -98.1, "PBE0-D3(BJ)": -98.1, "r²SCAN-D4": -106.9}, {"member": "Cu(P(CH3)3)(acac) + OH → Cu(P(CH2)(CH3)2)(acac) + H2O (acac is acetylacetonate, C5H7O2)", "note": "Its own record has doubts.", "ωB97M-V": -71.9, "PW6B95-D3(BJ)": -83.2, "PBE0-D3(BJ)": -79.5, "r²SCAN-D4": -90.7}, {"member": "Cu(P(CH3)3)Cp + OH → Cu(P(CH2)(CH3)2)Cp + H2O (Cp is cyclopentadienyl, C5H5)", "note": "Its own record has doubts.", "ωB97M-V": -68.0, "PW6B95-D3(BJ)": -72.9, "PBE0-D3(BJ)": -73.4, "r²SCAN-D4": -82.7}, {"member": "Cu(acac)2 + OH → Cu(CH3C(O)CHC(CH2)O)(acac) + H2O (acac is acetylacetonate, C5H7O2) (Cu(CH3C(O)CHC(CH2)O)(acac) as a triplet)", "ωB97M-V": -93.7, "PW6B95-D3(BJ)": -98.3, "PBE0-D3(BJ)": -97.8, "r²SCAN-D4": -106.0}, {"member": "Cu(dmap)2 + OH → Cu(CH3N(CH2)CH2CH(CH3)O)(dmap) + H2O (dmap is 1-dimethylamino-2-propoxide, C5H12NO)", "note": "Its own record has doubts.", "ωB97M-V": -156.3, "PW6B95-D3(BJ)": -170.9, "PBE0-D3(BJ)": -170.4, "r²SCAN-D4": -205.3}, {"member": "Cu(dmap)2 + OH → Cu(CH3N(CH3)CH2C(CH3)O)(dmap) + H2O (dmap is 1-dimethylamino-2-propoxide, C5H12NO)", "note": "Its own record has doubts.", "ωB97M-V": -219.0, "PW6B95-D3(BJ)": -212.2, "PBE0-D3(BJ)": -193.6, "r²SCAN-D4": -179.4}, {"member": "Cu(dmap)2 + OH → Cu(CH3N(CH3)CH2CH(CH2)O)(dmap) + H2O (dmap is 1-dimethylamino-2-propoxide, C5H12NO)", "note": "Its own record has doubts.", "ωB97M-V": -69.9, "PW6B95-D3(BJ)": -77.1, "PBE0-D3(BJ)": -76.0, "r²SCAN-D4": -104.8}, {"member": "Cu(dmap)2 + OH → Cu(CH3N(CH3)CHCH(CH3)O)(dmap) + H2O (dmap is 1-dimethylamino-2-propoxide, C5H12NO)", "note": "Its own record has doubts.", "ωB97M-V": -130.0, "PW6B95-D3(BJ)": -144.4, "PBE0-D3(BJ)": -139.9, "r²SCAN-D4": -170.6}, {"member": "Cu(hfac)(cod) + OH → Cu(cyclo[CH2CH2CHCHCH2CHCHCH])(hfac) + H2O (cod is 1,5-cyclooctadiene, C8H12) (hfac is hexafluoroacetylacetonate, C5HO2F6)", "note": "Its own record has doubts.", "ωB97M-V": -127.9, "PW6B95-D3(BJ)": -136.8, "PBE0-D3(BJ)": -133.7, "r²SCAN-D4": -140.7}, {"member": "Cu(hfac)(vtms) + OH → Cu(Si(CH2)(CH3)2(CHCH2))(hfac) + H2O (vtms is vinyltrimethylsilane, SiC5H12) (hfac is hexafluoroacetylacetonate, C5HO2F6)", "note": "Its own record has doubts.", "ωB97M-V": -65.6, "PW6B95-D3(BJ)": -70.4, "PBE0-D3(BJ)": -65.4, "r²SCAN-D4": -65.7}, {"member": "Cu(iPr-amd) + OH → Cu(CH3CH(CH2)NC(CH3)NCH(CH3)CH3) + H2O (iPr-amd is N,N'-diisopropylacetamidinate, C8H17N2)", "note": "Its own record has doubts. ", "ωB97M-V": -91.8, "PW6B95-D3(BJ)": -101.6, "PBE0-D3(BJ)": -103.0, "r²SCAN-D4": -134.7}, {"member": "Cu(iPr-amd) + OH → Cu(CH3CH(CH3)NC(CH2)NCH(CH3)CH3) + H2O (iPr-amd is N,N'-diisopropylacetamidinate, C8H17N2)", "note": "Its own record has doubts.", "ωB97M-V": -85.2, "PW6B95-D3(BJ)": -88.6, "PBE0-D3(BJ)": -89.9, "r²SCAN-D4": -101.0}, {"member": "Cu(iPr-amd) + OH → Cu(CH3CH(CH3)NC(CH3)NC(CH3)CH3) + H2O (iPr-amd is N,N'-diisopropylacetamidinate, C8H17N2)", "note": "Its own record has doubts.", "ωB97M-V": -146.6, "PW6B95-D3(BJ)": -160.6, "PBE0-D3(BJ)": -161.6, "r²SCAN-D4": -186.8}, {"member": "Ga(C2H5)3 + OH → Ga(C2H4)(C2H5)2 + H2O", "note": "Its own record has doubts.", "ωB97M-V": -117.5, "PW6B95-D3(BJ)": -124.4, "PBE0-D3(BJ)": -118.8, "r²SCAN-D4": -124.3}, {"member": "Ga(C2H5)3 + OH → Ga(CH3CH)(C2H5)2 + H2O", "ωB97M-V": -98.5, "PW6B95-D3(BJ)": -99.6, "PBE0-D3(BJ)": -100.3, "r²SCAN-D4": -107.1}, {"member": "Ga(CH3)3 + OH → Ga(CH2)(CH3)2 + H2O", "note": "Its own record has doubts.", "ωB97M-V": -74.5, "PW6B95-D3(BJ)": -72.7, "PBE0-D3(BJ)": -74.7, "r²SCAN-D4": -80.6}, {"member": "Hf(CH3O)4 + OH → Hf(CH3O)3(HCHO) + H2O", "ωB97M-V": -97.4, "PW6B95-D3(BJ)": -98.9, "PBE0-D3(BJ)": -100.1, "r²SCAN-D4": -105.5}, {"member": "Hf(N(CH3)2)3Cp + OH → Hf(CH3NCH2)(N(CH3)2)2Cp + H2O (Cp is cyclopentadienyl, C5H5)", "ωB97M-V": -123.4, "PW6B95-D3(BJ)": -127.7, "PBE0-D3(BJ)": -122.2, "r²SCAN-D4": -126.8}, {"member": "Hf(N(CH3)2)4 + OH → Hf(CH3NCH2)(N(CH3)2)3 + H2O", "note": "Its own record has doubts.", "ωB97M-V": -118.2, "PW6B95-D3(BJ)": -121.5, "PBE0-D3(BJ)": -118.8, "r²SCAN-D4": -123.6}, {"member": "In(CH3)3 + OH → In(CH2)(CH3)2 + H2O", "note": "Its own record has doubts.", "ωB97M-V": -70.8, "PW6B95-D3(BJ)": -68.7, "PBE0-D3(BJ)": -70.9, "r²SCAN-D4": -76.8}, {"member": "Ir(EtCp)(CO)2 + OH → Ir(cyclo[C(CH2CH2)CHCHCHCH])(CO)2 + H2O (EtCp is ethylcyclopentadienyl, C7H9)", "ωB97M-V": -65.9, "PW6B95-D3(BJ)": -65.2, "PBE0-D3(BJ)": -68.6, "r²SCAN-D4": -75.5}, {"member": "Ir(EtCp)(CO)2 + OH → Ir(cyclo[C(CHCH3)CHCHCHCH])(CO)2 + H2O (EtCp is ethylcyclopentadienyl, C7H9)", "note": "Its own record has doubts.", "ωB97M-V": -117.0, "PW6B95-D3(BJ)": -126.5, "PBE0-D3(BJ)": -124.7, "r²SCAN-D4": -133.5}, {"member": "Ir(EtCp)(chd) + OH → Ir(cyclo[C(CH2CH2)CHCHCHCH])(chd) + H2O (EtCp is ethylcyclopentadienyl, C7H9) (chd is 1,3-cyclohexadiene, C6H8)", "ωB97M-V": -66.7, "PW6B95-D3(BJ)": -66.3, "PBE0-D3(BJ)": -69.7, "r²SCAN-D4": -76.6}, {"member": "Ir(EtCp)(chd) + OH → Ir(cyclo[C(CHCH3)CHCHCHCH])(chd) + H2O (EtCp is ethylcyclopentadienyl, C7H9) (chd is 1,3-cyclohexadiene, C6H8)", "note": "Its own record has doubts.", "ωB97M-V": -110.8, "PW6B95-D3(BJ)": -119.1, "PBE0-D3(BJ)": -119.1, "r²SCAN-D4": -129.1}, {"member": "Ir(EtCp)(chd) + OH → Ir(cyclo[CH2CHCHCHCHCH])(EtCp) + H2O (EtCp is ethylcyclopentadienyl, C7H9) (chd is 1,3-cyclohexadiene, C6H8)", "note": "Its own record has doubts.", "ωB97M-V": -112.6, "PW6B95-D3(BJ)": -119.6, "PBE0-D3(BJ)": -116.8, "r²SCAN-D4": -125.3}, {"member": "Ir(EtCp)(cod) + OH → Ir(cyclo[C(CH2CH2)CHCHCHCH])(cod) + H2O (EtCp is ethylcyclopentadienyl, C7H9) (cod is 1,5-cyclooctadiene, C8H12)", "note": "Its own record has doubts.", "ωB97M-V": -66.2, "PW6B95-D3(BJ)": -65.8, "PBE0-D3(BJ)": -69.2, "r²SCAN-D4": -76.0}, {"member": "Ir(EtCp)(cod) + OH → Ir(cyclo[C(CHCH3)CHCHCHCH])(cod) + H2O (EtCp is ethylcyclopentadienyl, C7H9) (cod is 1,5-cyclooctadiene, C8H12)", "note": "Its own record has doubts.", "ωB97M-V": -112.9, "PW6B95-D3(BJ)": -121.0, "PBE0-D3(BJ)": -121.0, "r²SCAN-D4": -130.8}, {"member": "Ir(EtCp)(cod) + OH → Ir(cyclo[CH2CH2CHCHCH2CHCHCH])(EtCp) + H2O (EtCp is ethylcyclopentadienyl, C7H9) (cod is 1,5-cyclooctadiene, C8H12)", "note": "Its own record has doubts.", "ωB97M-V": -105.6, "PW6B95-D3(BJ)": -111.6, "PBE0-D3(BJ)": -110.4, "r²SCAN-D4": -118.5}, {"member": "Ir(Me-amd)(CO)2 + OH → Ir(CH3NC(CH2)NCH3)(CO)2 + H2O (Me-amd is N,N'-dimethylacetamidinate, C4H9N2)", "note": "Its own record has doubts.", "ωB97M-V": -86.8, "PW6B95-D3(BJ)": -92.6, "PBE0-D3(BJ)": -92.9, "r²SCAN-D4": -103.6}, {"member": "Ir(Me-amd)(CO)2 + OH → Ir(CH3NC(CH3)NCH2)(CO)2 + H2O (Me-amd is N,N'-dimethylacetamidinate, C4H9N2)", "note": "Its own record has doubts.", "ωB97M-V": -128.7, "PW6B95-D3(BJ)": -135.8, "PBE0-D3(BJ)": -133.3, "r²SCAN-D4": -139.0}, {"member": "Ir(MeCp)(chd) + OH → Ir(cyclo[C(CH2)CHCHCHCH])(chd) + H2O (MeCp is methylcyclopentadienyl, C6H7) (chd is 1,3-cyclohexadiene, C6H8)", "ωB97M-V": -100.4, "PW6B95-D3(BJ)": -108.1, "PBE0-D3(BJ)": -106.4, "r²SCAN-D4": -116.2}, {"member": "Ir(MeCp)(chd) + OH → Ir(cyclo[CH2CHCHCHCHCH])(MeCp) + H2O (MeCp is methylcyclopentadienyl, C6H7) (chd is 1,3-cyclohexadiene, C6H8)", "note": "Its own record has doubts.", "ωB97M-V": -113.4, "PW6B95-D3(BJ)": -120.5, "PBE0-D3(BJ)": -117.1, "r²SCAN-D4": -125.9}, {"member": "Ir(MeCp)(cod) + OH → Ir(cyclo[C(CH2)CHCHCHCH])(cod) + H2O (MeCp is methylcyclopentadienyl, C6H7) (cod is 1,5-cyclooctadiene, C8H12)", "note": "Its own record has doubts.", "ωB97M-V": -102.9, "PW6B95-D3(BJ)": -110.7, "PBE0-D3(BJ)": -109.3, "r²SCAN-D4": -119.2}, {"member": "Ir(MeCp)(cod) + OH → Ir(cyclo[CH2CH2CHCHCH2CHCHCH])(MeCp) + H2O (MeCp is methylcyclopentadienyl, C6H7) (cod is 1,5-cyclooctadiene, C8H12)", "note": "Its own record has doubts.", "ωB97M-V": -105.3, "PW6B95-D3(BJ)": -111.3, "PBE0-D3(BJ)": -110.1, "r²SCAN-D4": -118.1}, {"member": "Ir(acac)(CO)2 + OH → Ir(CH3C(O)CHC(CH2)O)(CO)2 + H2O (acac is acetylacetonate, C5H7O2)", "ωB97M-V": -94.6, "PW6B95-D3(BJ)": -99.8, "PBE0-D3(BJ)": -99.4, "r²SCAN-D4": -107.8}, {"member": "Ir(acac)(cod) + OH → Ir(CH3C(O)CHC(CH2)O)(cod) + H2O (acac is acetylacetonate, C5H7O2) (cod is 1,5-cyclooctadiene, C8H12)", "note": "Its own record has doubts.", "ωB97M-V": -94.9, "PW6B95-D3(BJ)": -100.5, "PBE0-D3(BJ)": -100.0, "r²SCAN-D4": -108.7}, {"member": "Ir(acac)(cod) + OH → Ir(cyclo[CH2CH2CHCHCH2CHCHCH])(acac) + H2O (acac is acetylacetonate, C5H7O2) (cod is 1,5-cyclooctadiene, C8H12)", "note": "Its own record has doubts.", "ωB97M-V": -107.9, "PW6B95-D3(BJ)": -113.4, "PBE0-D3(BJ)": -111.2, "r²SCAN-D4": -119.0}, {"member": "Ir(acac)3 + OH → Ir(CH3C(O)CHC(CH2)O)(acac)2 + H2O (acac is acetylacetonate, C5H7O2)", "ωB97M-V": -94.0, "PW6B95-D3(BJ)": -100.4, "PBE0-D3(BJ)": -100.6, "r²SCAN-D4": -111.8}, {"member": "Ir(cod)Cp + OH → Ir(cyclo[CH2CH2CHCHCH2CHCHCH])Cp + H2O (cod is 1,5-cyclooctadiene, C8H12) (Cp is cyclopentadienyl, C5H5)", "note": "Its own record has doubts.", "ωB97M-V": -105.2, "PW6B95-D3(BJ)": -111.2, "PBE0-D3(BJ)": -109.9, "r²SCAN-D4": -117.9}, {"member": "Mo((CH3)3CN)2(N(CH3)2)2 + OH → Mo((CH3)3CN)2(CH3NCH2)(N(CH3)2) + H2O", "ωB97M-V": -121.7, "PW6B95-D3(BJ)": -126.9, "PBE0-D3(BJ)": -124.2, "r²SCAN-D4": -130.0}, {"member": "Mo((CH3)3CN)2(N(CH3)2)2 + OH → Mo(CH3C(CH2)(CH3)N)((CH3)3CN)(N(CH3)2)2 + H2O", "note": "Its own record has doubts.", "ωB97M-V": -59.5, "PW6B95-D3(BJ)": -60.7, "PBE0-D3(BJ)": -63.5, "r²SCAN-D4": -70.9}, {"member": "Mo((CH3)3CN)2Cl2 + OH → Mo(CH3C(CH2)(CH3)N)((CH3)3CN)Cl2 + H2O", "note": "Its own record has doubts.", "ωB97M-V": -61.0, "PW6B95-D3(BJ)": -61.1, "PBE0-D3(BJ)": -64.0, "r²SCAN-D4": -70.9}, {"member": "Mo(N(CH3)2)4 + OH → Mo(CH3NCH2)(N(CH3)2)3 + H2O", "note": "Its own record has doubts.", "ωB97M-V": -189.3, "PW6B95-D3(BJ)": -198.8, "PBE0-D3(BJ)": -196.8, "r²SCAN-D4": -211.0}, {"member": "Mo(PhEt)2 + OH → Mo(cyclo[C(CH2CH2)CHCHCHCHCH])(PhEt) + H2O (PhEt is ethylbenzene, C8H10)", "ωB97M-V": -66.1, "PW6B95-D3(BJ)": -67.8, "PBE0-D3(BJ)": -68.7, "r²SCAN-D4": -75.4}, {"member": "Mo(PhEt)2 + OH → Mo(cyclo[C(CHCH3)CHCHCHCHCH])(PhEt) + H2O (PhEt is ethylbenzene, C8H10)", "note": "Its own record has doubts.", "ωB97M-V": -120.8, "PW6B95-D3(BJ)": -129.1, "PBE0-D3(BJ)": -125.7, "r²SCAN-D4": -135.1}, {"member": "Mo(PhMe)2 + OH → Mo(cyclo[C(CH2)CHCHCHCHCH])(PhMe) + H2O (PhMe is toluene, C7H8)", "note": "Its own record has doubts.", "ωB97M-V": -126.4, "PW6B95-D3(BJ)": -115.3, "PBE0-D3(BJ)": -122.6, "r²SCAN-D4": -129.2}, {"member": "Mo(acac)3 + OH → Mo(CH3C(O)CHC(CH2)O)(acac)2 + H2O (acac is acetylacetonate, C5H7O2) (Mo(acac)3 as a quartet) (Mo(CH3C(O)CHC(CH2)O)(acac)2 as a triplet)", "note": "Its own record has doubts.", "ωB97M-V": -127.4, "PW6B95-D3(BJ)": -138.2, "PBE0-D3(BJ)": -126.4, "r²SCAN-D4": -139.3}, {"member": "MoH2(EtCp)2 + OH → MoH2(cyclo[C(CH2CH2)CHCHCHCH])(EtCp) + H2O (EtCp is ethylcyclopentadienyl, C7H9)", "ωB97M-V": -65.0, "PW6B95-D3(BJ)": -65.5, "PBE0-D3(BJ)": -68.6, "r²SCAN-D4": -74.4}, {"member": "MoH2(EtCp)2 + OH → MoH2(cyclo[C(CHCH3)CHCHCHCH])(EtCp) + H2O (EtCp is ethylcyclopentadienyl, C7H9)", "note": "Its own record has doubts.", "ωB97M-V": -113.8, "PW6B95-D3(BJ)": -123.7, "PBE0-D3(BJ)": -122.3, "r²SCAN-D4": -132.1}, {"member": "MoO2(acac)2 + OH → MoO2(CH3C(O)CHC(CH2)O)(acac) + H2O (acac is acetylacetonate, C5H7O2)", "note": "Its own record has doubts.", "ωB97M-V": -101.0, "PW6B95-D3(BJ)": -105.0, "PBE0-D3(BJ)": -104.4, "r²SCAN-D4": -110.6}, {"member": "Nb((CH3)3CN)(N(CH3)2)3 + OH → Nb((CH3)3CN)(CH3NCH2)(N(CH3)2)2 + H2O", "ωB97M-V": -120.2, "PW6B95-D3(BJ)": -123.1, "PBE0-D3(BJ)": -121.4, "r²SCAN-D4": -125.9}, {"member": "Nb((CH3)3CN)(N(CH3)2)3 + OH → Nb(CH3C(CH2)(CH3)N)(N(CH3)2)3 + H2O", "note": "Its own record has doubts.", "ωB97M-V": -55.5, "PW6B95-D3(BJ)": -56.3, "PBE0-D3(BJ)": -60.7, "r²SCAN-D4": -68.7}, {"member": "Nb(CH3)3Cl2 + OH → Nb(CH2)(CH3)2Cl2 + H2O", "note": "Its own record has doubts.", "ωB97M-V": -84.4, "PW6B95-D3(BJ)": -86.8, "PBE0-D3(BJ)": -87.1, "r²SCAN-D4": -92.6}, {"member": "Nb(CH3O)5 + OH → Nb(CH3O)4(HCHO) + H2O", "note": "Its own record has doubts.", "ωB97M-V": -103.0, "PW6B95-D3(BJ)": -108.0, "PBE0-D3(BJ)": -108.3, "r²SCAN-D4": -114.7}, {"member": "Nb(N(CH3)2)5 + OH → Nb(CH3NCH2)(N(CH3)2)4 + H2O", "ωB97M-V": -180.1, "PW6B95-D3(BJ)": -166.0, "PBE0-D3(BJ)": -159.5, "r²SCAN-D4": -141.8}, {"member": "Ni(EtCp)2 + OH → Ni(cyclo[C(CH2CH2)CHCHCHCH])(EtCp) + H2O (EtCp is ethylcyclopentadienyl, C7H9) (Ni(EtCp)2 as a triplet)", "note": "Its own record has doubts.", "ωB97M-V": -59.2, "PW6B95-D3(BJ)": -67.3, "PBE0-D3(BJ)": -72.0, "r²SCAN-D4": -109.1}, {"member": "Ni(EtCp)2 + OH → Ni(cyclo[C(CHCH3)CHCHCHCH])(EtCp) + H2O (EtCp is ethylcyclopentadienyl, C7H9) (Ni(EtCp)2 as a triplet)", "note": "Its own record has doubts.", "ωB97M-V": -141.6, "PW6B95-D3(BJ)": -142.8, "PBE0-D3(BJ)": -145.1, "r²SCAN-D4": -161.1}, {"member": "Ni(Me-amd)2 + OH → Ni(CH3NC(CH2)NCH3)(Me-amd) + H2O (Me-amd is N,N'-dimethylacetamidinate, C4H9N2)", "note": "Its own record has doubts.", "ωB97M-V": -82.0, "PW6B95-D3(BJ)": -88.8, "PBE0-D3(BJ)": -91.2, "r²SCAN-D4": -106.4}, {"member": "Ni(Me-amd)2 + OH → Ni(CH3NC(CH3)NCH2)(Me-amd) + H2O (Me-amd is N,N'-dimethylacetamidinate, C4H9N2)", "note": "Its own record has doubts.", "ωB97M-V": -147.7, "PW6B95-D3(BJ)": -149.4, "PBE0-D3(BJ)": -143.6, "r²SCAN-D4": -146.1}, {"member": "Ni(acac)2 + OH → Ni(CH3C(O)CHC(CH2)O)(acac) + H2O (acac is acetylacetonate, C5H7O2) (Ni(acac)2 as a triplet) (Ni(CH3C(O)CHC(CH2)O)(acac) as a quartet)", "note": "Its own record has doubts.", "ωB97M-V": -95.7, "PW6B95-D3(BJ)": -100.4, "PBE0-D3(BJ)": -100.0, "r²SCAN-D4": -108.9}, {"member": "Ni(dmap)2 + OH → Ni(CH3N(CH2)CH2CH(CH3)O)(dmap) + H2O (dmap is 1-dimethylamino-2-propoxide, C5H12NO)", "note": "Its own record has doubts.", "ωB97M-V": -108.2, "PW6B95-D3(BJ)": -122.2, "PBE0-D3(BJ)": -130.6, "r²SCAN-D4": -145.0}, {"member": "Ni(dmap)2 + OH → Ni(CH3N(CH3)CH2C(CH3)O)(dmap) + H2O (dmap is 1-dimethylamino-2-propoxide, C5H12NO)", "ωB97M-V": -152.1, "PW6B95-D3(BJ)": -157.7, "PBE0-D3(BJ)": -147.4, "r²SCAN-D4": -132.9}, {"member": "Ni(dmap)2 + OH → Ni(CH3N(CH3)CH2CH(CH2)O)(dmap) + H2O (dmap is 1-dimethylamino-2-propoxide, C5H12NO)", "note": "Its own record has doubts.", "ωB97M-V": -61.6, "PW6B95-D3(BJ)": -61.9, "PBE0-D3(BJ)": -64.7, "r²SCAN-D4": -71.2}, {"member": "Ni(dmap)2 + OH → Ni(CH3N(CH3)CHCH(CH3)O)(dmap) + H2O (dmap is 1-dimethylamino-2-propoxide, C5H12NO)", "note": "Its own record has doubts.", "ωB97M-V": -100.4, "PW6B95-D3(BJ)": -114.2, "PBE0-D3(BJ)": -119.5, "r²SCAN-D4": -136.3}, {"member": "Ni(iPr-dad)2 + OH → Ni(CH3CH(CH2)NCHCHNCH(CH3)CH3)(iPr-dad) + H2O (iPr-dad is 1,4-diisopropyl-1,4-diazabutadiene, C8H16N2)", "note": "Its own record has doubts.", "ωB97M-V": -67.9, "PW6B95-D3(BJ)": -63.6, "PBE0-D3(BJ)": -49.5, "r²SCAN-D4": -64.2}, {"member": "Ni(tmeda)Cl2 + OH → Ni(CH3N(CH2)CH2CH2N(CH3)CH3)Cl2 + H2O (tmeda is tetramethylethylenediamine, C6H16N2) (Ni(tmeda)Cl2 as a triplet)", "note": "Its own record has doubts.", "ωB97M-V": -134.4, "PW6B95-D3(BJ)": -151.4, "PBE0-D3(BJ)": -146.6, "r²SCAN-D4": -170.6}, {"member": "Ni(tmeda)Cl2 + OH → Ni(CH3N(CH3)CH2CHN(CH3)CH3)Cl2 + H2O (tmeda is tetramethylethylenediamine, C6H16N2) (Ni(tmeda)Cl2 as a triplet)", "note": "Its own record has doubts.", "ωB97M-V": -114.5, "PW6B95-D3(BJ)": -137.2, "PBE0-D3(BJ)": -129.4, "r²SCAN-D4": -150.7}, {"member": "Pt(CH3)2(CO)2 + OH → Pt(CH2)(CH3)(CO)2 + H2O", "note": "Its own record has doubts.", "ωB97M-V": -80.9, "PW6B95-D3(BJ)": -81.8, "PBE0-D3(BJ)": -83.7, "r²SCAN-D4": -91.2}, {"member": "Pt(CH3)2(cod) + OH → Pt(CH2)(CH3)(cod) + H2O (cod is 1,5-cyclooctadiene, C8H12)", "ωB97M-V": -84.7, "PW6B95-D3(BJ)": -85.7, "PBE0-D3(BJ)": -87.7, "r²SCAN-D4": -94.6}, {"member": "Pt(CH3)2(cod) + OH → Pt(cyclo[CH2CH2CHCHCH2CHCHCH])(CH3)2 + H2O (cod is 1,5-cyclooctadiene, C8H12)", "note": "Its own record has doubts.", "ωB97M-V": -115.9, "PW6B95-D3(BJ)": -123.1, "PBE0-D3(BJ)": -119.7, "r²SCAN-D4": -127.7}, {"member": "Pt(CH3)3Cp + OH → Pt(CH2)(CH3)2Cp + H2O (Cp is cyclopentadienyl, C5H5)", "ωB97M-V": -71.9, "PW6B95-D3(BJ)": -72.5, "PBE0-D3(BJ)": -75.4, "r²SCAN-D4": -83.0}, {"member": "Pt(MeCp)(CH3)3 + OH → Pt(MeCp)(CH2)(CH3)2 + H2O (MeCp is methylcyclopentadienyl, C6H7)", "ωB97M-V": -72.3, "PW6B95-D3(BJ)": -73.1, "PBE0-D3(BJ)": -76.0, "r²SCAN-D4": -83.6}, {"member": "Pt(MeCp)(CH3)3 + OH → Pt(cyclo[C(CH2)CHCHCHCH])(CH3)3 + H2O (MeCp is methylcyclopentadienyl, C6H7)", "ωB97M-V": -102.6, "PW6B95-D3(BJ)": -109.3, "PBE0-D3(BJ)": -108.1, "r²SCAN-D4": -117.6}, {"member": "Pt(acac)2 + OH → Pt(CH3C(O)CHC(CH2)O)(acac) + H2O (acac is acetylacetonate, C5H7O2)", "ωB97M-V": -94.3, "PW6B95-D3(BJ)": -99.8, "PBE0-D3(BJ)": -99.9, "r²SCAN-D4": -109.7}, {"member": "Rh(C2H4)2(acac) + OH → Rh(CH3C(O)CHC(CH2)O)(C2H4)2 + H2O (acac is acetylacetonate, C5H7O2)", "ωB97M-V": -93.8, "PW6B95-D3(BJ)": -98.8, "PBE0-D3(BJ)": -98.5, "r²SCAN-D4": -106.9}, {"member": "Rh(EtCp)(CO)2 + OH → Rh(cyclo[C(CH2CH2)CHCHCHCH])(CO)2 + H2O (EtCp is ethylcyclopentadienyl, C7H9)", "ωB97M-V": -66.5, "PW6B95-D3(BJ)": -65.8, "PBE0-D3(BJ)": -69.0, "r²SCAN-D4": -75.9}, {"member": "Rh(EtCp)(CO)2 + OH → Rh(cyclo[C(CHCH3)CHCHCHCH])(CO)2 + H2O (EtCp is ethylcyclopentadienyl, C7H9)", "note": "Its own record has doubts.", "ωB97M-V": -120.2, "PW6B95-D3(BJ)": -129.7, "PBE0-D3(BJ)": -127.9, "r²SCAN-D4": -136.6}, {"member": "Rh(EtCp)(chd) + OH → Rh(cyclo[C(CH2CH2)CHCHCHCH])(chd) + H2O (EtCp is ethylcyclopentadienyl, C7H9) (chd is 1,3-cyclohexadiene, C6H8)", "note": "Its own record has doubts.", "ωB97M-V": -67.8, "PW6B95-D3(BJ)": -67.5, "PBE0-D3(BJ)": -70.7, "r²SCAN-D4": -78.5}, {"member": "Rh(EtCp)(chd) + OH → Rh(cyclo[C(CHCH3)CHCHCHCH])(chd) + H2O (EtCp is ethylcyclopentadienyl, C7H9) (chd is 1,3-cyclohexadiene, C6H8)", "note": "Its own record has doubts.", "ωB97M-V": -115.9, "PW6B95-D3(BJ)": -124.5, "PBE0-D3(BJ)": -123.4, "r²SCAN-D4": -132.6}, {"member": "Rh(EtCp)(chd) + OH → Rh(cyclo[CH2CHCHCHCHCH])(EtCp) + H2O (EtCp is ethylcyclopentadienyl, C7H9) (chd is 1,3-cyclohexadiene, C6H8)", "note": "Its own record has doubts.", "ωB97M-V": -152.6, "PW6B95-D3(BJ)": -154.6, "PBE0-D3(BJ)": -143.9, "r²SCAN-D4": -146.3}, {"member": "Rh(EtCp)(cod) + OH → Rh(cyclo[C(CH2CH2)CHCHCHCH])(cod) + H2O (EtCp is ethylcyclopentadienyl, C7H9) (cod is 1,5-cyclooctadiene, C8H12)", "ωB97M-V": -66.2, "PW6B95-D3(BJ)": -65.4, "PBE0-D3(BJ)": -69.2, "r²SCAN-D4": -75.8}, {"member": "Rh(EtCp)(cod) + OH → Rh(cyclo[C(CHCH3)CHCHCHCH])(cod) + H2O (EtCp is ethylcyclopentadienyl, C7H9) (cod is 1,5-cyclooctadiene, C8H12)", "note": "Its own record has doubts.", "ωB97M-V": -117.2, "PW6B95-D3(BJ)": -125.6, "PBE0-D3(BJ)": -124.9, "r²SCAN-D4": -134.5}, {"member": "Rh(EtCp)(cod) + OH → Rh(cyclo[CH2CH2CHCHCH2CHCHCH])(EtCp) + H2O (EtCp is ethylcyclopentadienyl, C7H9) (cod is 1,5-cyclooctadiene, C8H12)", "ωB97M-V": -120.4, "PW6B95-D3(BJ)": -128.5, "PBE0-D3(BJ)": -121.6, "r²SCAN-D4": -127.1}, {"member": "Rh(Me-amd)(CO)2 + OH → Rh(CH3NC(CH2)NCH3)(CO)2 + H2O (Me-amd is N,N'-dimethylacetamidinate, C4H9N2)", "note": "Its own record has doubts.", "ωB97M-V": -85.2, "PW6B95-D3(BJ)": -90.0, "PBE0-D3(BJ)": -90.5, "r²SCAN-D4": -100.6}, {"member": "Rh(Me-amd)(CO)2 + OH → Rh(CH3NC(CH3)NCH2)(CO)2 + H2O (Me-amd is N,N'-dimethylacetamidinate, C4H9N2)", "ωB97M-V": -132.7, "PW6B95-D3(BJ)": -137.1, "PBE0-D3(BJ)": -134.5, "r²SCAN-D4": -139.4}, {"member": "Rh(MeCp)(chd) + OH → Rh(cyclo[C(CH2)CHCHCHCH])(chd) + H2O (MeCp is methylcyclopentadienyl, C6H7) (chd is 1,3-cyclohexadiene, C6H8)", "ωB97M-V": -105.6, "PW6B95-D3(BJ)": -113.3, "PBE0-D3(BJ)": -110.5, "r²SCAN-D4": -118.5}, {"member": "Rh(MeCp)(chd) + OH → Rh(cyclo[CH2CHCHCHCHCH])(MeCp) + H2O (MeCp is methylcyclopentadienyl, C6H7) (chd is 1,3-cyclohexadiene, C6H8)", "note": "Its own record has doubts.", "ωB97M-V": -151.4, "PW6B95-D3(BJ)": -153.0, "PBE0-D3(BJ)": -142.5, "r²SCAN-D4": -143.9}, {"member": "Rh(acac)(cod) + OH → Rh(CH3C(O)CHC(CH2)O)(cod) + H2O (acac is acetylacetonate, C5H7O2) (cod is 1,5-cyclooctadiene, C8H12)", "note": "Its own record has doubts.", "ωB97M-V": -94.0, "PW6B95-D3(BJ)": -99.1, "PBE0-D3(BJ)": -98.9, "r²SCAN-D4": -107.5}, {"member": "Rh(acac)(cod) + OH → Rh(cyclo[CH2CH2CHCHCH2CHCHCH])(acac) + H2O (acac is acetylacetonate, C5H7O2) (cod is 1,5-cyclooctadiene, C8H12)", "note": "Its own record has doubts.", "ωB97M-V": -120.4, "PW6B95-D3(BJ)": -126.1, "PBE0-D3(BJ)": -120.3, "r²SCAN-D4": -125.5}, {"member": "Rh(acac)3 + OH → Rh(CH3C(O)CHC(CH2)O)(acac)2 + H2O (acac is acetylacetonate, C5H7O2)", "note": "Its own record has doubts.", "ωB97M-V": -92.5, "PW6B95-D3(BJ)": -97.3, "PBE0-D3(BJ)": -97.4, "r²SCAN-D4": -107.2}, {"member": "Rh(cod)Cp + OH → Rh(cyclo[CH2CH2CHCHCH2CHCHCH])Cp + H2O (cod is 1,5-cyclooctadiene, C8H12) (Cp is cyclopentadienyl, C5H5)", "ωB97M-V": -118.5, "PW6B95-D3(BJ)": -126.5, "PBE0-D3(BJ)": -120.4, "r²SCAN-D4": -126.5}, {"member": "Ru(C2H5)Cp(CO)2 + OH → Ru(C2H4)Cp(CO)2 + H2O (Cp is cyclopentadienyl, C5H5)", "note": "Its own record has doubts.", "ωB97M-V": -106.8, "PW6B95-D3(BJ)": -114.6, "PBE0-D3(BJ)": -110.5, "r²SCAN-D4": -118.9}, {"member": "Ru(C2H5)Cp(CO)2 + OH → Ru(CH3CH)Cp(CO)2 + H2O (Cp is cyclopentadienyl, C5H5)", "ωB97M-V": -85.6, "PW6B95-D3(BJ)": -87.1, "PBE0-D3(BJ)": -89.8, "r²SCAN-D4": -96.0}, {"member": "Ru(C6H6)(chd) + OH → Ru(cyclo[CH2CHCHCHCHCH])(C6H6) + H2O (chd is 1,3-cyclohexadiene, C6H8) (C6H6 is benzene, C6H6)", "note": "Its own record has doubts.", "ωB97M-V": -136.7, "PW6B95-D3(BJ)": -139.8, "PBE0-D3(BJ)": -130.5, "r²SCAN-D4": -134.4}, {"member": "Ru(CH2CHCH2)2(cod) + OH → Ru(cyclo[CH2CH2CHCHCH2CHCHCH])(CH2CHCH2)2 + H2O (cod is 1,5-cyclooctadiene, C8H12)", "note": "Its own record has doubts.", "ωB97M-V": -82.2, "PW6B95-D3(BJ)": -93.4, "PBE0-D3(BJ)": -90.8, "r²SCAN-D4": -98.0}, {"member": "Ru(CH2CHCHCH2)(PhEt) + OH → Ru(cyclo[C(CH2CH2)CHCHCHCHCH])(CH2CHCHCH2) + H2O (PhEt is ethylbenzene, C8H10)", "note": "Its own record has doubts.", "ωB97M-V": -67.5, "PW6B95-D3(BJ)": -68.0, "PBE0-D3(BJ)": -70.0, "r²SCAN-D4": -76.3}, {"member": "Ru(CH2CHCHCH2)(PhEt) + OH → Ru(cyclo[C(CHCH3)CHCHCHCHCH])(CH2CHCHCH2) + H2O (PhEt is ethylbenzene, C8H10)", "note": "Its own record has doubts.", "ωB97M-V": -112.2, "PW6B95-D3(BJ)": -122.6, "PBE0-D3(BJ)": -120.2, "r²SCAN-D4": -129.0}, {"member": "Ru(CH3)Cp(CO)2 + OH → Ru(CH2)Cp(CO)2 + H2O (Cp is cyclopentadienyl, C5H5)", "ωB97M-V": -73.7, "PW6B95-D3(BJ)": -73.2, "PBE0-D3(BJ)": -75.5, "r²SCAN-D4": -81.4}, {"member": "Ru(EtCp)(dmpd) + OH → Ru(CH3C(CH2)CHC(CH2)CH2)(EtCp) + H2O (dmpd is 2,4-dimethylpentadienyl, C7H11) (EtCp is ethylcyclopentadienyl, C7H9)", "note": "Its own record has doubts.", "ωB97M-V": -93.2, "PW6B95-D3(BJ)": -87.5, "PBE0-D3(BJ)": -91.3, "r²SCAN-D4": -98.4}, {"member": "Ru(EtCp)(dmpd) + OH → Ru(cyclo[C(CH2CH2)CHCHCHCH])(dmpd) + H2O (dmpd is 2,4-dimethylpentadienyl, C7H11) (EtCp is ethylcyclopentadienyl, C7H9)", "note": "Its own record has doubts.", "ωB97M-V": -66.2, "PW6B95-D3(BJ)": -67.4, "PBE0-D3(BJ)": -69.3, "r²SCAN-D4": -76.1}, {"member": "Ru(EtCp)(dmpd) + OH → Ru(cyclo[C(CHCH3)CHCHCHCH])(dmpd) + H2O (dmpd is 2,4-dimethylpentadienyl, C7H11) (EtCp is ethylcyclopentadienyl, C7H9)", "ωB97M-V": -110.6, "PW6B95-D3(BJ)": -118.7, "PBE0-D3(BJ)": -118.1, "r²SCAN-D4": -127.5}, {"member": "Ru(EtCp)2 + OH → Ru(cyclo[C(CH2CH2)CHCHCHCH])(EtCp) + H2O (EtCp is ethylcyclopentadienyl, C7H9)", "ωB97M-V": -68.4, "PW6B95-D3(BJ)": -69.0, "PBE0-D3(BJ)": -70.8, "r²SCAN-D4": -77.3}, {"member": "Ru(EtCp)2 + OH → Ru(cyclo[C(CHCH3)CHCHCHCH])(EtCp) + H2O (EtCp is ethylcyclopentadienyl, C7H9)", "note": "Its own record has doubts.", "ωB97M-V": -110.8, "PW6B95-D3(BJ)": -117.7, "PBE0-D3(BJ)": -117.6, "r²SCAN-D4": -126.9}, {"member": "Ru(Me-amd)2(CO)2 + OH → Ru(CH3NC(CH2)NCH3)(Me-amd)(CO)2 + H2O (Me-amd is N,N'-dimethylacetamidinate, C4H9N2)", "ωB97M-V": -88.4, "PW6B95-D3(BJ)": -94.7, "PBE0-D3(BJ)": -94.7, "r²SCAN-D4": -106.6}, {"member": "Ru(Me-amd)2(CO)2 + OH → Ru(CH3NC(CH3)NCH2)(Me-amd)(CO)2 + H2O (Me-amd is N,N'-dimethylacetamidinate, C4H9N2)", "ωB97M-V": -135.8, "PW6B95-D3(BJ)": -141.7, "PBE0-D3(BJ)": -139.2, "r²SCAN-D4": -145.1}, {"member": "Ru(MeCp)2 + OH → Ru(cyclo[C(CH2)CHCHCHCH])(MeCp) + H2O (MeCp is methylcyclopentadienyl, C6H7)", "note": "Its own record has doubts.", "ωB97M-V": -99.5, "PW6B95-D3(BJ)": -104.6, "PBE0-D3(BJ)": -104.0, "r²SCAN-D4": -113.8}, {"member": "Ru(PhEt)(chd) + OH → Ru(cyclo[C(CH2CH2)CHCHCHCHCH])(chd) + H2O (PhEt is ethylbenzene, C8H10) (chd is 1,3-cyclohexadiene, C6H8)", "note": "Its own record has doubts.", "ωB97M-V": -67.4, "PW6B95-D3(BJ)": -67.8, "PBE0-D3(BJ)": -69.9, "r²SCAN-D4": -76.0}, {"member": "Ru(PhEt)(chd) + OH → Ru(cyclo[C(CHCH3)CHCHCHCHCH])(chd) + H2O (PhEt is ethylbenzene, C8H10) (chd is 1,3-cyclohexadiene, C6H8)", "note": "Its own record has doubts.", "ωB97M-V": -111.3, "PW6B95-D3(BJ)": -121.7, "PBE0-D3(BJ)": -119.3, "r²SCAN-D4": -128.2}, {"member": "Ru(PhEt)(chd) + OH → Ru(cyclo[CH2CHCHCHCHCH])(PhEt) + H2O (PhEt is ethylbenzene, C8H10) (chd is 1,3-cyclohexadiene, C6H8)", "note": "Its own record has doubts.", "ωB97M-V": -134.9, "PW6B95-D3(BJ)": -138.8, "PBE0-D3(BJ)": -129.7, "r²SCAN-D4": -133.9}, {"member": "Ru(acac)2(CO)2 + OH → Ru(CH3C(O)CHC(CH2)O)(acac)(CO)2 + H2O (acac is acetylacetonate, C5H7O2)", "note": "Its own record has doubts.", "ωB97M-V": -93.3, "PW6B95-D3(BJ)": -98.3, "PBE0-D3(BJ)": -97.6, "r²SCAN-D4": -106.2}, {"member": "Ru(acac)3 + OH → Ru(CH3C(O)CHC(CH2)O)(acac)2 + H2O (acac is acetylacetonate, C5H7O2) (Ru(CH3C(O)CHC(CH2)O)(acac)2 as a triplet)", "note": "Its own record has doubts.", "ωB97M-V": -99.0, "PW6B95-D3(BJ)": -107.3, "PBE0-D3(BJ)": -106.4, "r²SCAN-D4": -121.3}, {"member": "Ru(chd)(CO)3 + OH → Ru(cyclo[CH2CHCHCHCHCH])(CO)3 + H2O (chd is 1,3-cyclohexadiene, C6H8)", "note": "Its own record has doubts.", "ωB97M-V": -124.6, "PW6B95-D3(BJ)": -131.5, "PBE0-D3(BJ)": -125.3, "r²SCAN-D4": -133.2}, {"member": "Ru(cod)(CO)3 + OH → Ru(cyclo[CH2CH2CHCHCH2CHCHCH])(CO)3 + H2O (cod is 1,5-cyclooctadiene, C8H12)", "note": "Its own record has doubts.", "ωB97M-V": -136.9, "PW6B95-D3(BJ)": -143.7, "PBE0-D3(BJ)": -135.1, "r²SCAN-D4": -141.7}, {"member": "Ru(cymene)(chd) + OH → Ru(cyclo[C(C(CH3)2)CHCHC(CH3)CHCH])(chd) + H2O (cymene is p-cymene, C10H14) (chd is 1,3-cyclohexadiene, C6H8)", "note": "Its own record has doubts.", "ωB97M-V": -119.2, "PW6B95-D3(BJ)": -131.4, "PBE0-D3(BJ)": -129.5, "r²SCAN-D4": -137.1}, {"member": "Ru(cymene)(chd) + OH → Ru(cyclo[C(CH(CH2)(CH3))CHCHC(CH3)CHCH])(chd) + H2O (cymene is p-cymene, C10H14) (chd is 1,3-cyclohexadiene, C6H8)", "ωB97M-V": -66.3, "PW6B95-D3(BJ)": -66.5, "PBE0-D3(BJ)": -69.9, "r²SCAN-D4": -76.5}, {"member": "Ru(cymene)(chd) + OH → Ru(cyclo[C(CH(CH3)2)CHCHC(CH2)CHCH])(chd) + H2O (cymene is p-cymene, C10H14) (chd is 1,3-cyclohexadiene, C6H8)", "note": "Its own record has doubts.", "ωB97M-V": -104.8, "PW6B95-D3(BJ)": -113.6, "PBE0-D3(BJ)": -110.9, "r²SCAN-D4": -120.0}, {"member": "Ru(cymene)(chd) + OH → Ru(cyclo[CH2CHCHCHCHCH])(cymene) + H2O (cymene is p-cymene, C10H14) (chd is 1,3-cyclohexadiene, C6H8)", "note": "Its own record has doubts.", "ωB97M-V": -134.5, "PW6B95-D3(BJ)": -138.2, "PBE0-D3(BJ)": -129.8, "r²SCAN-D4": -134.5}, {"member": "Ru(cymene)(tmm) + OH → Ru(cyclo[C(C(CH3)2)CHCHC(CH3)CHCH])(tmm) + H2O (tmm is trimethylenemethane, C4H6) (cymene is p-cymene, C10H14)", "note": "Its own record has doubts.", "ωB97M-V": -120.4, "PW6B95-D3(BJ)": -132.6, "PBE0-D3(BJ)": -131.2, "r²SCAN-D4": -140.2}, {"member": "Ru(cymene)(tmm) + OH → Ru(cyclo[C(CH(CH2)(CH3))CHCHC(CH3)CHCH])(tmm) + H2O (tmm is trimethylenemethane, C4H6) (cymene is p-cymene, C10H14)", "ωB97M-V": -66.3, "PW6B95-D3(BJ)": -66.4, "PBE0-D3(BJ)": -69.6, "r²SCAN-D4": -76.2}, {"member": "Ru(cymene)(tmm) + OH → Ru(cyclo[C(CH(CH3)2)CHCHC(CH2)CHCH])(tmm) + H2O (tmm is trimethylenemethane, C4H6) (cymene is p-cymene, C10H14)", "note": "Its own record has doubts.", "ωB97M-V": -104.9, "PW6B95-D3(BJ)": -113.6, "PBE0-D3(BJ)": -111.7, "r²SCAN-D4": -121.7}, {"member": "Ru(dmbd)(CO)3 + OH → Ru(CH3C(CH2)C(CH2)CH2)(CO)3 + H2O (dmbd is 2,3-dimethylbutadiene, C6H10)", "note": "Its own record has doubts.", "ωB97M-V": -99.1, "PW6B95-D3(BJ)": -104.0, "PBE0-D3(BJ)": -102.4, "r²SCAN-D4": -110.8}, {"member": "Ru(dmpd)2 + OH → Ru(CH3C(CH2)CHC(CH2)CH2)(dmpd) + H2O (dmpd is 2,4-dimethylpentadienyl, C7H11)", "note": "Its own record has doubts.", "ωB97M-V": -98.0, "PW6B95-D3(BJ)": -103.3, "PBE0-D3(BJ)": -102.8, "r²SCAN-D4": -112.2}, {"member": "Sb(N(CH3)2)3 + OH → Sb(CH3NCH2)(N(CH3)2)2 + H2O", "ωB97M-V": -115.1, "PW6B95-D3(BJ)": -117.8, "PBE0-D3(BJ)": -115.7, "r²SCAN-D4": -119.9}, {"member": "Sc(Me-amd)3 + OH → Sc(CH3NC(CH2)NCH3)(Me-amd)2 + H2O (Me-amd is N,N'-dimethylacetamidinate, C4H9N2)", "note": "Its own record has doubts.", "ωB97M-V": -84.3, "PW6B95-D3(BJ)": -87.5, "PBE0-D3(BJ)": -88.8, "r²SCAN-D4": -95.9}, {"member": "Sc(Me-amd)3 + OH → Sc(CH3NC(CH3)NCH2)(Me-amd)2 + H2O (Me-amd is N,N'-dimethylacetamidinate, C4H9N2)", "ωB97M-V": -132.8, "PW6B95-D3(BJ)": -140.1, "PBE0-D3(BJ)": -137.6, "r²SCAN-D4": -142.2}, {"member": "Sc(Me-amd)Cp2 + OH → Sc(CH3NC(CH2)NCH3)Cp2 + H2O (Me-amd is N,N'-dimethylacetamidinate, C4H9N2) (Cp is cyclopentadienyl, C5H5)", "ωB97M-V": -84.9, "PW6B95-D3(BJ)": -89.5, "PBE0-D3(BJ)": -90.2, "r²SCAN-D4": -99.9}, {"member": "Sc(Me-amd)Cp2 + OH → Sc(CH3NC(CH3)NCH2)Cp2 + H2O (Me-amd is N,N'-dimethylacetamidinate, C4H9N2) (Cp is cyclopentadienyl, C5H5)", "ωB97M-V": -132.8, "PW6B95-D3(BJ)": -139.6, "PBE0-D3(BJ)": -137.4, "r²SCAN-D4": -142.4}, {"member": "Sc(MeCp)3 + OH → Sc(cyclo[C(CH2)CHCHCHCH])(MeCp)2 + H2O (MeCp is methylcyclopentadienyl, C6H7)", "note": "Its own record has doubts.", "ωB97M-V": -140.0, "PW6B95-D3(BJ)": -140.3, "PBE0-D3(BJ)": -145.8, "r²SCAN-D4": -153.3}, {"member": "Sc(N(CH3)2)3 + OH → Sc(CH3NCH2)(N(CH3)2)2 + H2O", "note": "Its own record has doubts.", "ωB97M-V": -150.2, "PW6B95-D3(BJ)": -155.2, "PBE0-D3(BJ)": -149.6, "r²SCAN-D4": -155.1}, {"member": "Sc(acac)3 + OH → Sc(CH3C(O)CHC(CH2)O)(acac)2 + H2O (acac is acetylacetonate, C5H7O2)", "note": "Its own record has doubts.", "ωB97M-V": -95.0, "PW6B95-D3(BJ)": -100.5, "PBE0-D3(BJ)": -99.2, "r²SCAN-D4": -106.6}, {"member": "Si(CH3)3(N(CH3)2) + OH → Si(CH2)(CH3)2(N(CH3)2) + H2O", "ωB97M-V": -66.0, "PW6B95-D3(BJ)": -66.4, "PBE0-D3(BJ)": -68.0, "r²SCAN-D4": -75.1}, {"member": "Si(CH3)3(N(CH3)2) + OH → Si(CH3)3(N(CH2)(CH3)) + H2O", "ωB97M-V": -112.5, "PW6B95-D3(BJ)": -114.8, "PBE0-D3(BJ)": -113.5, "r²SCAN-D4": -117.8}, {"member": "Si(CH3)4 + OH → Si(CH2)(CH3)3 + H2O", "ωB97M-V": -64.8, "PW6B95-D3(BJ)": -64.5, "PBE0-D3(BJ)": -66.4, "r²SCAN-D4": -72.6}, {"member": "Si(OCH3)4 + OH → Si(OCH2)(OCH3)3 + H2O", "note": "Its own record has doubts.", "ωB97M-V": -85.5, "PW6B95-D3(BJ)": -86.1, "PBE0-D3(BJ)": -87.7, "r²SCAN-D4": -92.6}, {"member": "SiCl(CH3)3 + OH → SiCl(CH2)(CH3)2 + H2O", "ωB97M-V": -63.3, "PW6B95-D3(BJ)": -62.8, "PBE0-D3(BJ)": -64.7, "r²SCAN-D4": -70.7}, {"member": "SiH(CH3)3 + OH → SiH(CH2)(CH3)2 + H2O", "ωB97M-V": -65.5, "PW6B95-D3(BJ)": -64.9, "PBE0-D3(BJ)": -67.0, "r²SCAN-D4": -73.3}, {"member": "SiH(N(CH3)2)3 + OH → SiH(N(CH2)(CH3))(N(CH3)2)2 + H2O", "ωB97M-V": -111.1, "PW6B95-D3(BJ)": -113.0, "PBE0-D3(BJ)": -112.0, "r²SCAN-D4": -116.4}, {"member": "SiH2(CH3)2 + OH → SiH2(CH2)(CH3) + H2O", "ωB97M-V": -65.2, "PW6B95-D3(BJ)": -64.3, "PBE0-D3(BJ)": -66.4, "r²SCAN-D4": -72.9}, {"member": "SiH3CH3 + OH → SiH3CH2 + H2O", "ωB97M-V": -64.6, "PW6B95-D3(BJ)": -63.6, "PBE0-D3(BJ)": -65.7, "r²SCAN-D4": -72.3}, {"member": "SiH3N(CH3)2 + OH → SiH3N(CH2)(CH3) + H2O", "ωB97M-V": -108.3, "PW6B95-D3(BJ)": -110.0, "PBE0-D3(BJ)": -109.2, "r²SCAN-D4": -113.5}, {"member": "Sn(CH3)4 + OH → Sn(CH2)(CH3)3 + H2O", "ωB97M-V": -59.9, "PW6B95-D3(BJ)": -59.1, "PBE0-D3(BJ)": -61.7, "r²SCAN-D4": -68.3}, {"member": "Sn(N(CH3)2)4 + OH → Sn(CH3NCH2)(N(CH3)2)3 + H2O", "ωB97M-V": -115.5, "PW6B95-D3(BJ)": -117.8, "PBE0-D3(BJ)": -116.3, "r²SCAN-D4": -120.4}, {"member": "Ta((CH3)3CN)(N(CH3)2)3 + OH → Ta((CH3)3CN)(CH3NCH2)(N(CH3)2)2 + H2O", "ωB97M-V": -116.6, "PW6B95-D3(BJ)": -119.1, "PBE0-D3(BJ)": -117.6, "r²SCAN-D4": -122.3}, {"member": "Ta((CH3)3CN)(N(CH3)2)3 + OH → Ta(CH3C(CH2)(CH3)N)(N(CH3)2)3 + H2O", "note": "Its own record has doubts.", "ωB97M-V": -59.2, "PW6B95-D3(BJ)": -60.1, "PBE0-D3(BJ)": -63.6, "r²SCAN-D4": -70.6}, {"member": "Ta(CH3)3Cl2 + OH → Ta(CH2)(CH3)2Cl2 + H2O", "note": "Its own record has doubts.", "ωB97M-V": -82.8, "PW6B95-D3(BJ)": -85.1, "PBE0-D3(BJ)": -85.6, "r²SCAN-D4": -91.1}, {"member": "Ta(CH3O)5 + OH → Ta(CH3O)4(HCHO) + H2O", "ωB97M-V": -98.9, "PW6B95-D3(BJ)": -102.0, "PBE0-D3(BJ)": -102.7, "r²SCAN-D4": -108.6}, {"member": "Ta(N(CH3)2)5 + OH → Ta(CH3NCH2)(N(CH3)2)4 + H2O", "ωB97M-V": -124.8, "PW6B95-D3(BJ)": -130.3, "PBE0-D3(BJ)": -128.5, "r²SCAN-D4": -133.9}, {"member": "Ti(CH3)2Cp2 + OH → Ti(CH2)(CH3)Cp2 + H2O (Cp is cyclopentadienyl, C5H5)", "ωB97M-V": -85.0, "PW6B95-D3(BJ)": -86.9, "PBE0-D3(BJ)": -88.0, "r²SCAN-D4": -93.3}, {"member": "Ti(CH3)Cl3 + OH → Ti(CH2)Cl3 + H2O", "ωB97M-V": -74.2, "PW6B95-D3(BJ)": -74.5, "PBE0-D3(BJ)": -75.1, "r²SCAN-D4": -80.4}, {"member": "Ti(CH3CH(CH3)O)4 + OH → Ti(CH3CH(CH2)O)(CH3CH(CH3)O)3 + H2O", "note": "Its own record has doubts.", "ωB97M-V": -60.1, "PW6B95-D3(BJ)": -58.2, "PBE0-D3(BJ)": -62.6, "r²SCAN-D4": -70.2}, {"member": "Ti(CH3CH(CH3)O)4 + OH → Ti(CH3CH(CH3)O)3(CH3C(CH3)O) + H2O", "ωB97M-V": -114.0, "PW6B95-D3(BJ)": -120.0, "PBE0-D3(BJ)": -119.8, "r²SCAN-D4": -127.8}, {"member": "Ti(N(CH3)2)2Cl2 + OH → Ti(CH3NCH2)(N(CH3)2)Cl2 + H2O", "note": "Its own record has doubts.", "ωB97M-V": -183.6, "PW6B95-D3(BJ)": -169.7, "PBE0-D3(BJ)": -153.8, "r²SCAN-D4": -125.2}, {"member": "Ti(N(CH3)2)3Cp + OH → Ti(CH3NCH2)(N(CH3)2)2Cp + H2O (Cp is cyclopentadienyl, C5H5)", "ωB97M-V": -170.8, "PW6B95-D3(BJ)": -158.1, "PBE0-D3(BJ)": -144.1, "r²SCAN-D4": -124.8}, {"member": "Ti(N(CH3)2)4 + OH → Ti(CH3NCH2)(N(CH3)2)3 + H2O", "ωB97M-V": -127.4, "PW6B95-D3(BJ)": -129.3, "PBE0-D3(BJ)": -118.6, "r²SCAN-D4": -119.4}, {"member": "V(N(CH3)2)4 + OH → V(CH3NCH2)(N(CH3)2)3 + H2O (V(CH3NCH2)(N(CH3)2)3 as a triplet)", "note": "Its own record has doubts.", "ωB97M-V": -167.6, "PW6B95-D3(BJ)": -154.6, "PBE0-D3(BJ)": -139.4, "r²SCAN-D4": -116.6}, {"member": "W((CH3)3CN)2(N(CH3)2)2 + OH → W((CH3)3CN)2(CH3NCH2)(N(CH3)2) + H2O", "ωB97M-V": -115.3, "PW6B95-D3(BJ)": -119.1, "PBE0-D3(BJ)": -117.4, "r²SCAN-D4": -123.2}, {"member": "W((CH3)3CN)2(N(CH3)2)2 + OH → W(CH3C(CH2)(CH3)N)((CH3)3CN)(N(CH3)2)2 + H2O", "note": "Its own record has doubts.", "ωB97M-V": -59.2, "PW6B95-D3(BJ)": -60.4, "PBE0-D3(BJ)": -63.2, "r²SCAN-D4": -70.5}, {"member": "W(CH3)6 + OH → W(CH2)(CH3)5 + H2O", "note": "Its own record has doubts.", "ωB97M-V": -84.2, "PW6B95-D3(BJ)": -85.9, "PBE0-D3(BJ)": -87.0, "r²SCAN-D4": -92.3}, {"member": "Zn(C2H5)2 + OH → Zn(C2H4)(C2H5) + H2O", "note": "Its own record has doubts.", "ωB97M-V": -100.8, "PW6B95-D3(BJ)": -104.7, "PBE0-D3(BJ)": -103.2, "r²SCAN-D4": -110.7}, {"member": "Zn(C2H5)2 + OH → Zn(CH3CH)(C2H5) + H2O", "note": "Its own record has doubts.", "ωB97M-V": -93.4, "PW6B95-D3(BJ)": -92.9, "PBE0-D3(BJ)": -94.7, "r²SCAN-D4": -102.0}, {"member": "Zn(CH3)2 + OH → Zn(CH2)(CH3) + H2O", "note": "Its own record has doubts.", "ωB97M-V": -70.3, "PW6B95-D3(BJ)": -67.7, "PBE0-D3(BJ)": -70.5, "r²SCAN-D4": -77.3}, {"member": "Zr(N(CH3)2)4 + OH → Zr(CH3NCH2)(N(CH3)2)3 + H2O", "ωB97M-V": -124.7, "PW6B95-D3(BJ)": -129.7, "PBE0-D3(BJ)": -123.4, "r²SCAN-D4": -126.8}], "agreement": {"margin": 4.0, "all methods": {"on_each_member's_sign": {"agree": 184, "disagree": 0}, "on_each_pair's_order": {"agree": 13858, "disagree": 697, "too_close_to_tell": 2281}}, "PW6B95-D3(BJ) against ωB97M-V": {"on_each_member's_sign": {"agree": 184, "disagree": 0}, "on_each_pair's_order": {"agree": 14871, "disagree": 78, "too_close_to_tell": 1887}, "mean_difference": -4.0, "mean_absolute_difference_as_percent_of_the_mean_size": 5.1, "mean_absolute_difference_in_changes_between_members_as_percent_of_their_mean_size": 17.4}, "PBE0-D3(BJ) against ωB97M-V": {"on_each_member's_sign": {"agree": 184, "disagree": 0}, "on_each_pair's_order": {"agree": 14722, "disagree": 121, "too_close_to_tell": 1993}, "mean_difference": -2.86, "mean_absolute_difference_as_percent_of_the_mean_size": 5.1, "mean_absolute_difference_in_changes_between_members_as_percent_of_their_mean_size": 18.3}, "r²SCAN-D4 against ωB97M-V": {"on_each_member's_sign": {"agree": 184, "disagree": 0}, "on_each_pair's_order": {"agree": 13959, "disagree": 652, "too_close_to_tell": 2225}, "mean_difference": -10.8, "mean_absolute_difference_as_percent_of_the_mean_size": 13.6, "mean_absolute_difference_in_changes_between_members_as_percent_of_their_mean_size": 37.3}}}, {"quantity": "the enthalpy of the fastest path's highest saddle over the free reactants at 298 K, in kJ/mol", "methods_and_checks": ["Single points in def2-TZVPD in PySCF, on ωB97X-D3(BJ) structures (or in a few cases ωB97X-V's) that the learned potential OrbMol-v2 proposed, with harmonic thermal terms. Each is one reaction of free molecules in the gas, which was listed by rule, and the pair may react faster in another way. Against measurements on small molecules, ωB97M-V missed three of our five marks. Its reaction enthalpies are off by 7 kJ/mol on average (8%) in 27 cases with no transition metal, which passed, and by 20 (24%) in 14 with one, which missed. Its 16 rates of abstraction are off threefold on average, which passed. Its 12 other rates are off twentyfold, and their changes between like cases by 106%, which missed. The worst are its only two of transition metals: Ti(NMe2)4 with NH3 is ten million times too slow, for no known reason, and Fe(CO)4 with H2, which changes spin, 20,000 times too fast. Its 20 activation energies are off by 7 kJ/mol (42%), which missed. In that order CCSD(T), which lacks that Ti case, is off by 6%, 16%, elevenfold, eightfold and 21%. Four more cases have no calculated rate. Nearly all the rates are of silanes and germanes, and none is of Mo, W, Ru, Rh or Ir, nor of an exchange between centres, a silylation, an addition to an oxo or a transfer of O."], "members": [{"member": "Al(C2H5)3 + OH → Al(C2H4)(C2H5)2 + H2O", "note": "Its own record has doubts.", "ωB97M-V": -166.5, "PW6B95-D3(BJ)": -176.0, "PBE0-D3(BJ)": -178.6, "r²SCAN-D4": -194.4}, {"member": "Al(C2H5)3 + OH → Al(CH3CH)(C2H5)2 + H2O", "note": "Its own record has doubts.", "ωB97M-V": -132.5, "PW6B95-D3(BJ)": -136.7, "PBE0-D3(BJ)": -144.6, "r²SCAN-D4": -161.7}, {"member": "Al(CH3)2Cl + OH → Al(CH2)(CH3)Cl + H2O", "note": "Its own record has doubts.", "ωB97M-V": -103.0, "PW6B95-D3(BJ)": -104.9, "PBE0-D3(BJ)": -113.9, "r²SCAN-D4": -131.2}, {"member": "Al(CH3)3 + OH → Al(CH2)(CH3)2 + H2O", "note": "Its own record has doubts.", "ωB97M-V": -102.6, "PW6B95-D3(BJ)": -104.1, "PBE0-D3(BJ)": -113.2, "r²SCAN-D4": -130.1}, {"member": "Al(CH3CH(CH3)O)(CH3)2 + OH → Al(CH3CH(CH2)O)(CH3)2 + H2O", "note": "Its own record has doubts.", "ωB97M-V": -72.9, "PW6B95-D3(BJ)": -95.9, "PBE0-D3(BJ)": -98.5, "r²SCAN-D4": -130.9}, {"member": "Al(CH3CH(CH3)O)(CH3)2 + OH → Al(CH3CH(CH3)O)(CH2)(CH3) + H2O", "note": "Its own record has doubts.", "ωB97M-V": -96.5, "PW6B95-D3(BJ)": -98.2, "PBE0-D3(BJ)": -107.7, "r²SCAN-D4": -125.3}, {"member": "AlH(CH3)2 + OH → AlH(CH2)(CH3) + H2O", "note": "Its own record has doubts.", "ωB97M-V": -102.5, "PW6B95-D3(BJ)": -104.6, "PBE0-D3(BJ)": -113.5, "r²SCAN-D4": -130.5}, {"member": "B(CH3)3 + OH → B(CH2)(CH3)2 + H2O", "ωB97M-V": 0.1, "PW6B95-D3(BJ)": -9.6, "PBE0-D3(BJ)": -13.4, "r²SCAN-D4": -24.0}, {"member": "Co(EtCp)2 + OH → Co(cyclo[C(CH2CH2)CHCHCHCH])(EtCp) + H2O (EtCp is ethylcyclopentadienyl, C7H9) (Co(cyclo[C(CH2CH2)CHCHCHCH])(EtCp) as a triplet)", "note": "Its own record has doubts.", "ωB97M-V": -4.5, "PW6B95-D3(BJ)": -12.4, "PBE0-D3(BJ)": -20.0, "r²SCAN-D4": -32.1}, {"member": "Co(EtCp)2 + OH → Co(cyclo[C(CHCH3)CHCHCHCH])(EtCp) + H2O (EtCp is ethylcyclopentadienyl, C7H9) (Co(cyclo[C(CHCH3)CHCHCHCH])(EtCp) as a triplet)", "note": "Its own record has doubts.", "ωB97M-V": -32.0, "PW6B95-D3(BJ)": -33.1, "PBE0-D3(BJ)": -50.4, "r²SCAN-D4": -68.8}, {"member": "Co(Me-amd)2 + OH → Co(CH3NC(CH2)NCH3)(Me-amd) + H2O (Me-amd is N,N'-dimethylacetamidinate, C4H9N2) (Co(Me-amd)2 as a quartet) (Co(CH3NC(CH2)NCH3)(Me-amd) as a quintet)", "note": "Its own record has doubts.", "ωB97M-V": -38.3, "PW6B95-D3(BJ)": -42.5, "PBE0-D3(BJ)": -54.9, "r²SCAN-D4": -70.7}, {"member": "Co(acac)2 + OH → Co(CH3C(O)CHC(CH2)O)(acac) + H2O (acac is acetylacetonate, C5H7O2) (Co(acac)2 as a quartet) (Co(CH3C(O)CHC(CH2)O)(acac) as a quintet)", "ωB97M-V": -3.0, "PW6B95-D3(BJ)": -13.4, "PBE0-D3(BJ)": -18.8, "r²SCAN-D4": -33.6}, {"member": "Co(acac)3 + OH → Co(CH3C(O)CHC(CH2)O)(acac)2 + H2O (acac is acetylacetonate, C5H7O2)", "note": "Its own record has doubts.", "ωB97M-V": -11.6, "PW6B95-D3(BJ)": -20.5, "PBE0-D3(BJ)": -25.7, "r²SCAN-D4": -40.3}, {"member": "Co(iPr-amd)2 + OH → Co(CH3CH(CH3)NC(CH2)NCH(CH3)CH3)(iPr-amd) + H2O (iPr-amd is N,N'-diisopropylacetamidinate, C8H17N2) (Co(iPr-amd)2 as a quartet) (Co(CH3CH(CH3)NC(CH2)NCH(CH3)CH3)(iPr-amd) as a quintet)", "note": "Its own record has doubts.", "ωB97M-V": -25.9, "PW6B95-D3(BJ)": -25.0, "PBE0-D3(BJ)": -35.0, "r²SCAN-D4": -45.9}, {"member": "Co(tmeda)Cl2 + OH → Co(CH3N(CH2)CH2CH2N(CH3)CH3)Cl2 + H2O (tmeda is tetramethylethylenediamine, C6H16N2) (Co(tmeda)Cl2 as a quartet) (Co(CH3N(CH2)CH2CH2N(CH3)CH3)Cl2 as a triplet)", "note": "Its own record has doubts.", "ωB97M-V": -30.3, "PW6B95-D3(BJ)": -56.3, "PBE0-D3(BJ)": -56.2, "r²SCAN-D4": -106.1}, {"member": "Co(tmeda)Cl2 + OH → Co(CH3N(CH3)CH2CHN(CH3)CH3)Cl2 + H2O (tmeda is tetramethylethylenediamine, C6H16N2) (Co(tmeda)Cl2 as a quartet) (Co(CH3N(CH3)CH2CHN(CH3)CH3)Cl2 as a triplet)", "note": "Its own record has doubts.", "ωB97M-V": 4.7, "PW6B95-D3(BJ)": -5.8, "PBE0-D3(BJ)": -10.0, "r²SCAN-D4": -26.3}, {"member": "Cu(Me-amd) + OH → Cu(CH3NC(CH2)NCH3) + H2O (Me-amd is N,N'-dimethylacetamidinate, C4H9N2)", "note": "Its own record has doubts.", "ωB97M-V": -82.2, "PW6B95-D3(BJ)": -86.1, "PBE0-D3(BJ)": -98.2, "r²SCAN-D4": -123.0}, {"member": "Cu(P(CH3)3)(acac) + OH → Cu(CH3C(O)CHC(CH2)O)(P(CH3)3) + H2O (acac is acetylacetonate, C5H7O2)", "ωB97M-V": -8.3, "PW6B95-D3(BJ)": -18.7, "PBE0-D3(BJ)": -24.3, "r²SCAN-D4": -37.9}, {"member": "Cu(P(CH3)3)(acac) + OH → Cu(P(CH2)(CH3)2)(acac) + H2O (acac is acetylacetonate, C5H7O2)", "note": "Its own record has doubts.", "ωB97M-V": -63.0, "PW6B95-D3(BJ)": -77.4, "PBE0-D3(BJ)": -80.0, "r²SCAN-D4": -100.4}, {"member": "Cu(P(CH3)3)Cp + OH → Cu(P(CH2)(CH3)2)Cp + H2O (Cp is cyclopentadienyl, C5H5)", "note": "Its own record has doubts.", "ωB97M-V": -46.0, "PW6B95-D3(BJ)": -63.5, "PBE0-D3(BJ)": -66.1, "r²SCAN-D4": -82.9}, {"member": "Cu(acac)2 + OH → Cu(CH3C(O)CHC(CH2)O)(acac) + H2O (acac is acetylacetonate, C5H7O2) (Cu(CH3C(O)CHC(CH2)O)(acac) as a triplet)", "ωB97M-V": -6.3, "PW6B95-D3(BJ)": -16.0, "PBE0-D3(BJ)": -21.8, "r²SCAN-D4": -35.2}, {"member": "Cu(dmap)2 + OH → Cu(CH3N(CH2)CH2CH(CH3)O)(dmap) + H2O (dmap is 1-dimethylamino-2-propoxide, C5H12NO)", "note": "Its own record has doubts.", "ωB97M-V": -17.6, "PW6B95-D3(BJ)": -28.6, "PBE0-D3(BJ)": -33.1, "r²SCAN-D4": -55.2}, {"member": "Cu(dmap)2 + OH → Cu(CH3N(CH3)CH2C(CH3)O)(dmap) + H2O (dmap is 1-dimethylamino-2-propoxide, C5H12NO)", "note": "Its own record has doubts.", "ωB97M-V": -36.1, "PW6B95-D3(BJ)": -55.2, "PBE0-D3(BJ)": -52.8, "r²SCAN-D4": -104.1}, {"member": "Cu(dmap)2 + OH → Cu(CH3N(CH3)CHCH(CH3)O)(dmap) + H2O (dmap is 1-dimethylamino-2-propoxide, C5H12NO)", "note": "Its own record has doubts.", "ωB97M-V": -9.7, "PW6B95-D3(BJ)": -25.9, "PBE0-D3(BJ)": -26.2, "r²SCAN-D4": -53.3}, {"member": "Cu(hfac)(cod) + OH → Cu(cyclo[CH2CH2CHCHCH2CHCHCH])(hfac) + H2O (cod is 1,5-cyclooctadiene, C8H12) (hfac is hexafluoroacetylacetonate, C5HO2F6)", "note": "Its own record has doubts.", "ωB97M-V": -54.9, "PW6B95-D3(BJ)": -63.3, "PBE0-D3(BJ)": -67.8, "r²SCAN-D4": -82.8}, {"member": "Cu(hfac)(vtms) + OH → Cu(Si(CH2)(CH3)2(CHCH2))(hfac) + H2O (vtms is vinyltrimethylsilane, SiC5H12) (hfac is hexafluoroacetylacetonate, C5HO2F6)", "note": "Its own record has doubts.", "ωB97M-V": -32.5, "PW6B95-D3(BJ)": -37.0, "PBE0-D3(BJ)": -39.0, "r²SCAN-D4": -44.2}, {"member": "Cu(iPr-amd) + OH → Cu(CH3CH(CH2)NC(CH3)NCH(CH3)CH3) + H2O (iPr-amd is N,N'-diisopropylacetamidinate, C8H17N2)", "note": "Its own record has doubts.", "ωB97M-V": -76.8, "PW6B95-D3(BJ)": -91.2, "PBE0-D3(BJ)": -101.8, "r²SCAN-D4": -140.2}, {"member": "Cu(iPr-amd) + OH → Cu(CH3CH(CH3)NC(CH2)NCH(CH3)CH3) + H2O (iPr-amd is N,N'-diisopropylacetamidinate, C8H17N2)", "note": "Its own record has doubts.", "ωB97M-V": -82.8, "PW6B95-D3(BJ)": -86.2, "PBE0-D3(BJ)": -97.3, "r²SCAN-D4": -121.8}, {"member": "Ga(C2H5)3 + OH → Ga(C2H4)(C2H5)2 + H2O", "note": "Its own record has doubts.", "ωB97M-V": -117.4, "PW6B95-D3(BJ)": -125.3, "PBE0-D3(BJ)": -129.0, "r²SCAN-D4": -147.3}, {"member": "Ga(CH3)3 + OH → Ga(CH2)(CH3)2 + H2O", "note": "Its own record has doubts.", "ωB97M-V": -51.2, "PW6B95-D3(BJ)": -51.8, "PBE0-D3(BJ)": -61.1, "r²SCAN-D4": -80.0}, {"member": "In(CH3)3 + OH → In(CH2)(CH3)2 + H2O", "note": "Its own record has doubts.", "ωB97M-V": -53.5, "PW6B95-D3(BJ)": -53.3, "PBE0-D3(BJ)": -62.2, "r²SCAN-D4": -82.3}, {"member": "Ir(EtCp)(CO)2 + OH → Ir(cyclo[C(CH2CH2)CHCHCHCH])(CO)2 + H2O (EtCp is ethylcyclopentadienyl, C7H9)", "ωB97M-V": -8.3, "PW6B95-D3(BJ)": -15.8, "PBE0-D3(BJ)": -23.0, "r²SCAN-D4": -34.5}, {"member": "Ir(EtCp)(CO)2 + OH → Ir(cyclo[C(CHCH3)CHCHCHCH])(CO)2 + H2O (EtCp is ethylcyclopentadienyl, C7H9)", "note": "Its own record has doubts.", "ωB97M-V": -15.1, "PW6B95-D3(BJ)": -25.5, "PBE0-D3(BJ)": -30.9, "r²SCAN-D4": -45.0}, {"member": "Ir(EtCp)(chd) + OH → Ir(cyclo[C(CH2CH2)CHCHCHCH])(chd) + H2O (EtCp is ethylcyclopentadienyl, C7H9) (chd is 1,3-cyclohexadiene, C6H8)", "ωB97M-V": -7.5, "PW6B95-D3(BJ)": -17.3, "PBE0-D3(BJ)": -21.8, "r²SCAN-D4": -34.9}, {"member": "Ir(EtCp)(chd) + OH → Ir(cyclo[C(CHCH3)CHCHCHCH])(chd) + H2O (EtCp is ethylcyclopentadienyl, C7H9) (chd is 1,3-cyclohexadiene, C6H8)", "note": "Its own record has doubts.", "ωB97M-V": -14.7, "PW6B95-D3(BJ)": -25.7, "PBE0-D3(BJ)": -30.0, "r²SCAN-D4": -45.8}, {"member": "Ir(EtCp)(chd) + OH → Ir(cyclo[CH2CHCHCHCHCH])(EtCp) + H2O (EtCp is ethylcyclopentadienyl, C7H9) (chd is 1,3-cyclohexadiene, C6H8)", "note": "Its own record has doubts.", "ωB97M-V": -29.3, "PW6B95-D3(BJ)": -34.4, "PBE0-D3(BJ)": -43.3, "r²SCAN-D4": -69.4}, {"member": "Ir(EtCp)(cod) + OH → Ir(cyclo[C(CH2CH2)CHCHCHCH])(cod) + H2O (EtCp is ethylcyclopentadienyl, C7H9) (cod is 1,5-cyclooctadiene, C8H12)", "note": "Its own record has doubts.", "ωB97M-V": -16.1, "PW6B95-D3(BJ)": -24.9, "PBE0-D3(BJ)": -29.7, "r²SCAN-D4": -43.3}, {"member": "Ir(EtCp)(cod) + OH → Ir(cyclo[C(CHCH3)CHCHCHCH])(cod) + H2O (EtCp is ethylcyclopentadienyl, C7H9) (cod is 1,5-cyclooctadiene, C8H12)", "note": "Its own record has doubts.", "ωB97M-V": -17.4, "PW6B95-D3(BJ)": -27.8, "PBE0-D3(BJ)": -32.1, "r²SCAN-D4": -48.2}, {"member": "Ir(EtCp)(cod) + OH → Ir(cyclo[CH2CH2CHCHCH2CHCHCH])(EtCp) + H2O (EtCp is ethylcyclopentadienyl, C7H9) (cod is 1,5-cyclooctadiene, C8H12)", "note": "Its own record has doubts.", "ωB97M-V": -18.2, "PW6B95-D3(BJ)": -26.7, "PBE0-D3(BJ)": -31.4, "r²SCAN-D4": -44.2}, {"member": "Ir(Me-amd)(CO)2 + OH → Ir(CH3NC(CH2)NCH3)(CO)2 + H2O (Me-amd is N,N'-dimethylacetamidinate, C4H9N2)", "note": "Its own record has doubts.", "ωB97M-V": -29.5, "PW6B95-D3(BJ)": -20.3, "PBE0-D3(BJ)": -25.8, "r²SCAN-D4": -48.7}, {"member": "Ir(Me-amd)(CO)2 + OH → Ir(CH3NC(CH3)NCH2)(CO)2 + H2O (Me-amd is N,N'-dimethylacetamidinate, C4H9N2)", "note": "Its own record has doubts.", "ωB97M-V": -17.6, "PW6B95-D3(BJ)": -29.6, "PBE0-D3(BJ)": -31.3, "r²SCAN-D4": -48.4}, {"member": "Ir(MeCp)(chd) + OH → Ir(cyclo[C(CH2)CHCHCHCH])(chd) + H2O (MeCp is methylcyclopentadienyl, C6H7) (chd is 1,3-cyclohexadiene, C6H8)", "ωB97M-V": 1.5, "PW6B95-D3(BJ)": -16.4, "PBE0-D3(BJ)": -19.4, "r²SCAN-D4": -38.1}, {"member": "Ir(MeCp)(cod) + OH → Ir(cyclo[C(CH2)CHCHCHCH])(cod) + H2O (MeCp is methylcyclopentadienyl, C6H7) (cod is 1,5-cyclooctadiene, C8H12)", "note": "Its own record has doubts.", "ωB97M-V": -15.1, "PW6B95-D3(BJ)": -27.1, "PBE0-D3(BJ)": -31.2, "r²SCAN-D4": -47.9}, {"member": "Ir(MeCp)(cod) + OH → Ir(cyclo[CH2CH2CHCHCH2CHCHCH])(MeCp) + H2O (MeCp is methylcyclopentadienyl, C6H7) (cod is 1,5-cyclooctadiene, C8H12)", "note": "Its own record has doubts.", "ωB97M-V": -21.8, "PW6B95-D3(BJ)": -31.4, "PBE0-D3(BJ)": -35.0, "r²SCAN-D4": -48.2}, {"member": "Ir(acac)(CO)2 + OH → Ir(CH3C(O)CHC(CH2)O)(CO)2 + H2O (acac is acetylacetonate, C5H7O2)", "ωB97M-V": 0.3, "PW6B95-D3(BJ)": -10.0, "PBE0-D3(BJ)": -15.2, "r²SCAN-D4": -28.4}, {"member": "Ir(acac)(cod) + OH → Ir(CH3C(O)CHC(CH2)O)(cod) + H2O (acac is acetylacetonate, C5H7O2) (cod is 1,5-cyclooctadiene, C8H12)", "note": "Its own record has doubts.", "ωB97M-V": -33.0, "PW6B95-D3(BJ)": -24.5, "PBE0-D3(BJ)": -33.4, "r²SCAN-D4": -53.8}, {"member": "Ir(acac)(cod) + OH → Ir(cyclo[CH2CH2CHCHCH2CHCHCH])(acac) + H2O (acac is acetylacetonate, C5H7O2) (cod is 1,5-cyclooctadiene, C8H12)", "note": "Its own record has doubts.", "ωB97M-V": -16.3, "PW6B95-D3(BJ)": -26.2, "PBE0-D3(BJ)": -30.6, "r²SCAN-D4": -44.9}, {"member": "Ir(acac)3 + OH → Ir(CH3C(O)CHC(CH2)O)(acac)2 + H2O (acac is acetylacetonate, C5H7O2)", "ωB97M-V": -8.4, "PW6B95-D3(BJ)": -17.7, "PBE0-D3(BJ)": -23.7, "r²SCAN-D4": -40.5}, {"member": "Ir(cod)Cp + OH → Ir(cyclo[CH2CH2CHCHCH2CHCHCH])Cp + H2O (cod is 1,5-cyclooctadiene, C8H12) (Cp is cyclopentadienyl, C5H5)", "note": "Its own record has doubts.", "ωB97M-V": -19.7, "PW6B95-D3(BJ)": -28.9, "PBE0-D3(BJ)": -32.9, "r²SCAN-D4": -46.1}, {"member": "Mo((CH3)3CN)2(N(CH3)2)2 + OH → Mo(CH3C(CH2)(CH3)N)((CH3)3CN)(N(CH3)2)2 + H2O", "note": "Its own record has doubts.", "ωB97M-V": -16.3, "PW6B95-D3(BJ)": -24.2, "PBE0-D3(BJ)": -30.6, "r²SCAN-D4": -43.6}, {"member": "Mo((CH3)3CN)2Cl2 + OH → Mo(CH3C(CH2)(CH3)N)((CH3)3CN)Cl2 + H2O", "note": "Its own record has doubts.", "ωB97M-V": -8.6, "PW6B95-D3(BJ)": -18.2, "PBE0-D3(BJ)": -22.6, "r²SCAN-D4": -34.9}, {"member": "Mo(N(CH3)2)4 + OH → Mo(CH3NCH2)(N(CH3)2)3 + H2O", "note": "Its own record has doubts.", "ωB97M-V": -136.6, "PW6B95-D3(BJ)": -156.0, "PBE0-D3(BJ)": -158.1, "r²SCAN-D4": -194.6}, {"member": "Mo(PhEt)2 + OH → Mo(cyclo[C(CHCH3)CHCHCHCHCH])(PhEt) + H2O (PhEt is ethylbenzene, C8H10)", "note": "Its own record has doubts.", "ωB97M-V": -94.2, "PW6B95-D3(BJ)": -81.3, "PBE0-D3(BJ)": -101.0, "r²SCAN-D4": -115.2}, {"member": "Mo(PhMe)2 + OH → Mo(cyclo[C(CH2)CHCHCHCHCH])(PhMe) + H2O (PhMe is toluene, C7H8)", "note": "Its own record has doubts.", "ωB97M-V": -96.2, "PW6B95-D3(BJ)": -81.4, "PBE0-D3(BJ)": -102.5, "r²SCAN-D4": -116.1}, {"member": "Mo(acac)3 + OH → Mo(CH3C(O)CHC(CH2)O)(acac)2 + H2O (acac is acetylacetonate, C5H7O2) (Mo(acac)3 as a quartet) (Mo(CH3C(O)CHC(CH2)O)(acac)2 as a triplet)", "note": "Its own record has doubts.", "ωB97M-V": -97.5, "PW6B95-D3(BJ)": -104.7, "PBE0-D3(BJ)": -99.0, "r²SCAN-D4": -128.8}, {"member": "MoH2(EtCp)2 + OH → MoH2(cyclo[C(CH2CH2)CHCHCHCH])(EtCp) + H2O (EtCp is ethylcyclopentadienyl, C7H9)", "ωB97M-V": 4.9, "PW6B95-D3(BJ)": -5.0, "PBE0-D3(BJ)": -10.8, "r²SCAN-D4": -26.0}, {"member": "MoH2(EtCp)2 + OH → MoH2(cyclo[C(CHCH3)CHCHCHCH])(EtCp) + H2O (EtCp is ethylcyclopentadienyl, C7H9)", "note": "Its own record has doubts.", "ωB97M-V": -39.1, "PW6B95-D3(BJ)": -47.1, "PBE0-D3(BJ)": -53.2, "r²SCAN-D4": -76.2}, {"member": "MoO2(acac)2 + OH → MoO2(CH3C(O)CHC(CH2)O)(acac) + H2O (acac is acetylacetonate, C5H7O2)", "note": "Its own record has doubts.", "ωB97M-V": -10.8, "PW6B95-D3(BJ)": -19.7, "PBE0-D3(BJ)": -25.7, "r²SCAN-D4": -39.3}, {"member": "Nb((CH3)3CN)(N(CH3)2)3 + OH → Nb(CH3C(CH2)(CH3)N)(N(CH3)2)3 + H2O", "note": "Its own record has doubts.", "ωB97M-V": -10.6, "PW6B95-D3(BJ)": -18.2, "PBE0-D3(BJ)": -26.0, "r²SCAN-D4": -39.3}, {"member": "Nb(CH3)3Cl2 + OH → Nb(CH2)(CH3)2Cl2 + H2O", "note": "Its own record has doubts.", "ωB97M-V": -4.8, "PW6B95-D3(BJ)": -15.1, "PBE0-D3(BJ)": -18.5, "r²SCAN-D4": -30.5}, {"member": "Nb(CH3O)5 + OH → Nb(CH3O)4(HCHO) + H2O", "note": "Its own record has doubts.", "ωB97M-V": -72.7, "PW6B95-D3(BJ)": -76.4, "PBE0-D3(BJ)": -75.9, "r²SCAN-D4": -98.5}, {"member": "Ni(EtCp)2 + OH → Ni(cyclo[C(CHCH3)CHCHCHCH])(EtCp) + H2O (EtCp is ethylcyclopentadienyl, C7H9) (Ni(EtCp)2 as a triplet)", "note": "Its own record has doubts.", "ωB97M-V": -10.0, "PW6B95-D3(BJ)": -27.1, "PBE0-D3(BJ)": -34.3, "r²SCAN-D4": -83.6}, {"member": "Ni(Me-amd)2 + OH → Ni(CH3NC(CH2)NCH3)(Me-amd) + H2O (Me-amd is N,N'-dimethylacetamidinate, C4H9N2)", "note": "Its own record has doubts.", "ωB97M-V": -65.3, "PW6B95-D3(BJ)": -68.0, "PBE0-D3(BJ)": -77.4, "r²SCAN-D4": -119.2}, {"member": "Ni(acac)2 + OH → Ni(CH3C(O)CHC(CH2)O)(acac) + H2O (acac is acetylacetonate, C5H7O2) (Ni(acac)2 as a triplet) (Ni(CH3C(O)CHC(CH2)O)(acac) as a quartet)", "note": "Its own record has doubts.", "ωB97M-V": -7.9, "PW6B95-D3(BJ)": -1.1, "PBE0-D3(BJ)": -7.0, "r²SCAN-D4": -28.7}, {"member": "Ni(dmap)2 + OH → Ni(CH3N(CH2)CH2CH(CH3)O)(dmap) + H2O (dmap is 1-dimethylamino-2-propoxide, C5H12NO)", "note": "Its own record has doubts.", "ωB97M-V": -34.0, "PW6B95-D3(BJ)": -58.1, "PBE0-D3(BJ)": -59.6, "r²SCAN-D4": -109.2}, {"member": "Ni(dmap)2 + OH → Ni(CH3N(CH3)CH2CH(CH2)O)(dmap) + H2O (dmap is 1-dimethylamino-2-propoxide, C5H12NO)", "note": "Its own record has doubts.", "ωB97M-V": -19.7, "PW6B95-D3(BJ)": -27.2, "PBE0-D3(BJ)": -33.9, "r²SCAN-D4": -48.0}, {"member": "Ni(iPr-dad)2 + OH → Ni(CH3CH(CH2)NCHCHNCH(CH3)CH3)(iPr-dad) + H2O (iPr-dad is 1,4-diisopropyl-1,4-diazabutadiene, C8H16N2)", "note": "Its own record has doubts.", "ωB97M-V": -47.6, "PW6B95-D3(BJ)": -55.8, "PBE0-D3(BJ)": -44.5, "r²SCAN-D4": -46.3}, {"member": "Ni(tmeda)Cl2 + OH → Ni(CH3N(CH2)CH2CH2N(CH3)CH3)Cl2 + H2O (tmeda is tetramethylethylenediamine, C6H16N2) (Ni(tmeda)Cl2 as a triplet)", "note": "Its own record has doubts.", "ωB97M-V": 35.3, "PW6B95-D3(BJ)": 3.1, "PBE0-D3(BJ)": 12.7, "r²SCAN-D4": -55.7}, {"member": "Ni(tmeda)Cl2 + OH → Ni(CH3N(CH3)CH2CHN(CH3)CH3)Cl2 + H2O (tmeda is tetramethylethylenediamine, C6H16N2) (Ni(tmeda)Cl2 as a triplet)", "note": "Its own record has doubts.", "ωB97M-V": 42.8, "PW6B95-D3(BJ)": 10.8, "PBE0-D3(BJ)": 15.3, "r²SCAN-D4": -38.9}, {"member": "Pt(CH3)2(CO)2 + OH → Pt(CH2)(CH3)(CO)2 + H2O", "note": "Its own record has doubts.", "ωB97M-V": -4.6, "PW6B95-D3(BJ)": -13.0, "PBE0-D3(BJ)": -15.5, "r²SCAN-D4": -25.3}, {"member": "Pt(CH3)2(cod) + OH → Pt(cyclo[CH2CH2CHCHCH2CHCHCH])(CH3)2 + H2O (cod is 1,5-cyclooctadiene, C8H12)", "note": "Its own record has doubts.", "ωB97M-V": -16.0, "PW6B95-D3(BJ)": -25.9, "PBE0-D3(BJ)": -30.4, "r²SCAN-D4": -44.7}, {"member": "Pt(MeCp)(CH3)3 + OH → Pt(cyclo[C(CH2)CHCHCHCH])(CH3)3 + H2O (MeCp is methylcyclopentadienyl, C6H7)", "ωB97M-V": -2.7, "PW6B95-D3(BJ)": -14.9, "PBE0-D3(BJ)": -18.4, "r²SCAN-D4": -33.0}, {"member": "Pt(acac)2 + OH → Pt(CH3C(O)CHC(CH2)O)(acac) + H2O (acac is acetylacetonate, C5H7O2)", "ωB97M-V": -3.9, "PW6B95-D3(BJ)": -14.0, "PBE0-D3(BJ)": -19.8, "r²SCAN-D4": -33.7}, {"member": "Rh(C2H4)2(acac) + OH → Rh(CH3C(O)CHC(CH2)O)(C2H4)2 + H2O (acac is acetylacetonate, C5H7O2)", "ωB97M-V": 2.0, "PW6B95-D3(BJ)": -8.2, "PBE0-D3(BJ)": -13.6, "r²SCAN-D4": -27.4}, {"member": "Rh(EtCp)(CO)2 + OH → Rh(cyclo[C(CH2CH2)CHCHCHCH])(CO)2 + H2O (EtCp is ethylcyclopentadienyl, C7H9)", "ωB97M-V": -7.0, "PW6B95-D3(BJ)": -14.8, "PBE0-D3(BJ)": -21.4, "r²SCAN-D4": -33.1}, {"member": "Rh(EtCp)(CO)2 + OH → Rh(cyclo[C(CHCH3)CHCHCHCH])(CO)2 + H2O (EtCp is ethylcyclopentadienyl, C7H9)", "note": "Its own record has doubts.", "ωB97M-V": -28.6, "PW6B95-D3(BJ)": -34.6, "PBE0-D3(BJ)": -38.8, "r²SCAN-D4": -59.6}, {"member": "Rh(EtCp)(chd) + OH → Rh(cyclo[C(CH2CH2)CHCHCHCH])(chd) + H2O (EtCp is ethylcyclopentadienyl, C7H9) (chd is 1,3-cyclohexadiene, C6H8)", "note": "Its own record has doubts.", "ωB97M-V": -9.2, "PW6B95-D3(BJ)": -19.4, "PBE0-D3(BJ)": -23.1, "r²SCAN-D4": -37.0}, {"member": "Rh(EtCp)(chd) + OH → Rh(cyclo[C(CHCH3)CHCHCHCH])(chd) + H2O (EtCp is ethylcyclopentadienyl, C7H9) (chd is 1,3-cyclohexadiene, C6H8)", "note": "Its own record has doubts.", "ωB97M-V": -6.3, "PW6B95-D3(BJ)": -17.4, "PBE0-D3(BJ)": -19.2, "r²SCAN-D4": -34.0}, {"member": "Rh(EtCp)(chd) + OH → Rh(cyclo[CH2CHCHCHCHCH])(EtCp) + H2O (EtCp is ethylcyclopentadienyl, C7H9) (chd is 1,3-cyclohexadiene, C6H8)", "note": "Its own record has doubts.", "ωB97M-V": -64.2, "PW6B95-D3(BJ)": -68.1, "PBE0-D3(BJ)": -74.3, "r²SCAN-D4": -97.7}, {"member": "Rh(EtCp)(cod) + OH → Rh(cyclo[C(CH2CH2)CHCHCHCH])(cod) + H2O (EtCp is ethylcyclopentadienyl, C7H9) (cod is 1,5-cyclooctadiene, C8H12)", "ωB97M-V": 3.9, "PW6B95-D3(BJ)": -6.2, "PBE0-D3(BJ)": -12.1, "r²SCAN-D4": -25.9}, {"member": "Rh(EtCp)(cod) + OH → Rh(cyclo[C(CHCH3)CHCHCHCH])(cod) + H2O (EtCp is ethylcyclopentadienyl, C7H9) (cod is 1,5-cyclooctadiene, C8H12)", "note": "Its own record has doubts.", "ωB97M-V": -27.2, "PW6B95-D3(BJ)": -35.4, "PBE0-D3(BJ)": -37.0, "r²SCAN-D4": -63.6}, {"member": "Rh(EtCp)(cod) + OH → Rh(cyclo[CH2CH2CHCHCH2CHCHCH])(EtCp) + H2O (EtCp is ethylcyclopentadienyl, C7H9) (cod is 1,5-cyclooctadiene, C8H12)", "ωB97M-V": -4.2, "PW6B95-D3(BJ)": -10.2, "PBE0-D3(BJ)": -4.0, "r²SCAN-D4": -25.7}, {"member": "Rh(Me-amd)(CO)2 + OH → Rh(CH3NC(CH2)NCH3)(CO)2 + H2O (Me-amd is N,N'-dimethylacetamidinate, C4H9N2)", "note": "Its own record has doubts.", "ωB97M-V": -34.7, "PW6B95-D3(BJ)": -28.7, "PBE0-D3(BJ)": -30.9, "r²SCAN-D4": -54.0}, {"member": "Rh(MeCp)(chd) + OH → Rh(cyclo[CH2CHCHCHCHCH])(MeCp) + H2O (MeCp is methylcyclopentadienyl, C6H7) (chd is 1,3-cyclohexadiene, C6H8)", "note": "Its own record has doubts.", "ωB97M-V": -62.8, "PW6B95-D3(BJ)": -67.2, "PBE0-D3(BJ)": -72.2, "r²SCAN-D4": -95.1}, {"member": "Rh(acac)(cod) + OH → Rh(CH3C(O)CHC(CH2)O)(cod) + H2O (acac is acetylacetonate, C5H7O2) (cod is 1,5-cyclooctadiene, C8H12)", "note": "Its own record has doubts.", "ωB97M-V": -20.3, "PW6B95-D3(BJ)": -13.8, "PBE0-D3(BJ)": -18.4, "r²SCAN-D4": -40.5}, {"member": "Rh(acac)(cod) + OH → Rh(cyclo[CH2CH2CHCHCH2CHCHCH])(acac) + H2O (acac is acetylacetonate, C5H7O2) (cod is 1,5-cyclooctadiene, C8H12)", "note": "Its own record has doubts.", "ωB97M-V": -31.6, "PW6B95-D3(BJ)": -29.5, "PBE0-D3(BJ)": -32.8, "r²SCAN-D4": -54.3}, {"member": "Rh(acac)3 + OH → Rh(CH3C(O)CHC(CH2)O)(acac)2 + H2O (acac is acetylacetonate, C5H7O2)", "note": "Its own record has doubts.", "ωB97M-V": -9.2, "PW6B95-D3(BJ)": -18.1, "PBE0-D3(BJ)": -23.8, "r²SCAN-D4": -38.9}, {"member": "Rh(cod)Cp + OH → Rh(cyclo[CH2CH2CHCHCH2CHCHCH])Cp + H2O (cod is 1,5-cyclooctadiene, C8H12) (Cp is cyclopentadienyl, C5H5)", "ωB97M-V": -2.5, "PW6B95-D3(BJ)": -6.9, "PBE0-D3(BJ)": -1.5, "r²SCAN-D4": -22.6}, {"member": "Ru(C2H5)Cp(CO)2 + OH → Ru(C2H4)Cp(CO)2 + H2O (Cp is cyclopentadienyl, C5H5)", "note": "Its own record has doubts.", "ωB97M-V": -6.3, "PW6B95-D3(BJ)": -17.5, "PBE0-D3(BJ)": -19.4, "r²SCAN-D4": -31.7}, {"member": "Ru(C6H6)(chd) + OH → Ru(cyclo[CH2CHCHCHCHCH])(C6H6) + H2O (chd is 1,3-cyclohexadiene, C6H8) (C6H6 is benzene, C6H6)", "note": "Its own record has doubts.", "ωB97M-V": -58.2, "PW6B95-D3(BJ)": -63.2, "PBE0-D3(BJ)": -69.5, "r²SCAN-D4": -94.3}, {"member": "Ru(CH2CHCH2)2(cod) + OH → Ru(cyclo[CH2CH2CHCHCH2CHCHCH])(CH2CHCH2)2 + H2O (cod is 1,5-cyclooctadiene, C8H12)", "note": "Its own record has doubts.", "ωB97M-V": -6.1, "PW6B95-D3(BJ)": -17.9, "PBE0-D3(BJ)": -19.5, "r²SCAN-D4": -33.5}, {"member": "Ru(CH2CHCHCH2)(PhEt) + OH → Ru(cyclo[C(CH2CH2)CHCHCHCHCH])(CH2CHCHCH2) + H2O (PhEt is ethylbenzene, C8H10)", "note": "Its own record has doubts.", "ωB97M-V": -16.3, "PW6B95-D3(BJ)": -25.4, "PBE0-D3(BJ)": -28.2, "r²SCAN-D4": -39.3}, {"member": "Ru(CH2CHCHCH2)(PhEt) + OH → Ru(cyclo[C(CHCH3)CHCHCHCHCH])(CH2CHCHCH2) + H2O (PhEt is ethylbenzene, C8H10)", "note": "Its own record has doubts.", "ωB97M-V": -54.4, "PW6B95-D3(BJ)": -58.2, "PBE0-D3(BJ)": -66.8, "r²SCAN-D4": -89.9}, {"member": "Ru(EtCp)(dmpd) + OH → Ru(CH3C(CH2)CHC(CH2)CH2)(EtCp) + H2O (dmpd is 2,4-dimethylpentadienyl, C7H11) (EtCp is ethylcyclopentadienyl, C7H9)", "note": "Its own record has doubts.", "ωB97M-V": -17.0, "PW6B95-D3(BJ)": -10.4, "PBE0-D3(BJ)": -21.0, "r²SCAN-D4": -41.6}, {"member": "Ru(EtCp)(dmpd) + OH → Ru(cyclo[C(CH2CH2)CHCHCHCH])(dmpd) + H2O (dmpd is 2,4-dimethylpentadienyl, C7H11) (EtCp is ethylcyclopentadienyl, C7H9)", "note": "Its own record has doubts.", "ωB97M-V": -18.2, "PW6B95-D3(BJ)": -26.5, "PBE0-D3(BJ)": -32.4, "r²SCAN-D4": -44.8}, {"member": "Ru(EtCp)2 + OH → Ru(cyclo[C(CH2CH2)CHCHCHCH])(EtCp) + H2O (EtCp is ethylcyclopentadienyl, C7H9)", "ωB97M-V": -8.2, "PW6B95-D3(BJ)": -18.3, "PBE0-D3(BJ)": -21.4, "r²SCAN-D4": -33.7}, {"member": "Ru(EtCp)2 + OH → Ru(cyclo[C(CHCH3)CHCHCHCH])(EtCp) + H2O (EtCp is ethylcyclopentadienyl, C7H9)", "note": "Its own record has doubts.", "ωB97M-V": -17.3, "PW6B95-D3(BJ)": -27.7, "PBE0-D3(BJ)": -31.0, "r²SCAN-D4": -45.1}, {"member": "Ru(Me-amd)2(CO)2 + OH → Ru(CH3NC(CH2)NCH3)(Me-amd)(CO)2 + H2O (Me-amd is N,N'-dimethylacetamidinate, C4H9N2)", "ωB97M-V": -1.0, "PW6B95-D3(BJ)": -13.2, "PBE0-D3(BJ)": -18.2, "r²SCAN-D4": -37.0}, {"member": "Ru(MeCp)2 + OH → Ru(cyclo[C(CH2)CHCHCHCH])(MeCp) + H2O (MeCp is methylcyclopentadienyl, C6H7)", "note": "Its own record has doubts.", "ωB97M-V": -10.9, "PW6B95-D3(BJ)": -21.9, "PBE0-D3(BJ)": -25.7, "r²SCAN-D4": -40.5}, {"member": "Ru(PhEt)(chd) + OH → Ru(cyclo[C(CH2CH2)CHCHCHCHCH])(chd) + H2O (PhEt is ethylbenzene, C8H10) (chd is 1,3-cyclohexadiene, C6H8)", "note": "Its own record has doubts.", "ωB97M-V": -8.6, "PW6B95-D3(BJ)": -19.2, "PBE0-D3(BJ)": -20.9, "r²SCAN-D4": -33.1}, {"member": "Ru(PhEt)(chd) + OH → Ru(cyclo[CH2CHCHCHCHCH])(PhEt) + H2O (PhEt is ethylbenzene, C8H10) (chd is 1,3-cyclohexadiene, C6H8)", "note": "Its own record has doubts.", "ωB97M-V": -57.9, "PW6B95-D3(BJ)": -63.6, "PBE0-D3(BJ)": -69.1, "r²SCAN-D4": -93.8}, {"member": "Ru(acac)2(CO)2 + OH → Ru(CH3C(O)CHC(CH2)O)(acac)(CO)2 + H2O (acac is acetylacetonate, C5H7O2)", "note": "Its own record has doubts.", "ωB97M-V": -10.9, "PW6B95-D3(BJ)": -19.1, "PBE0-D3(BJ)": -24.3, "r²SCAN-D4": -38.2}, {"member": "Ru(acac)3 + OH → Ru(CH3C(O)CHC(CH2)O)(acac)2 + H2O (acac is acetylacetonate, C5H7O2) (Ru(CH3C(O)CHC(CH2)O)(acac)2 as a triplet)", "note": "Its own record has doubts.", "ωB97M-V": -12.2, "PW6B95-D3(BJ)": -21.3, "PBE0-D3(BJ)": -27.7, "r²SCAN-D4": -49.4}, {"member": "Ru(chd)(CO)3 + OH → Ru(cyclo[CH2CHCHCHCHCH])(CO)3 + H2O (chd is 1,3-cyclohexadiene, C6H8)", "note": "Its own record has doubts.", "ωB97M-V": -7.6, "PW6B95-D3(BJ)": -17.7, "PBE0-D3(BJ)": -21.7, "r²SCAN-D4": -34.0}, {"member": "Ru(cod)(CO)3 + OH → Ru(cyclo[CH2CH2CHCHCH2CHCHCH])(CO)3 + H2O (cod is 1,5-cyclooctadiene, C8H12)", "note": "Its own record has doubts.", "ωB97M-V": -24.5, "PW6B95-D3(BJ)": -34.1, "PBE0-D3(BJ)": -28.4, "r²SCAN-D4": -51.5}, {"member": "Ru(cymene)(chd) + OH → Ru(cyclo[C(C(CH3)2)CHCHC(CH3)CHCH])(chd) + H2O (cymene is p-cymene, C10H14) (chd is 1,3-cyclohexadiene, C6H8)", "note": "Its own record has doubts.", "ωB97M-V": -43.1, "PW6B95-D3(BJ)": -50.8, "PBE0-D3(BJ)": -56.9, "r²SCAN-D4": -81.8}, {"member": "Ru(cymene)(chd) + OH → Ru(cyclo[C(CH(CH2)(CH3))CHCHC(CH3)CHCH])(chd) + H2O (cymene is p-cymene, C10H14) (chd is 1,3-cyclohexadiene, C6H8)", "ωB97M-V": -4.0, "PW6B95-D3(BJ)": -13.6, "PBE0-D3(BJ)": -18.5, "r²SCAN-D4": -31.0}, {"member": "Ru(cymene)(chd) + OH → Ru(cyclo[C(CH(CH3)2)CHCHC(CH2)CHCH])(chd) + H2O (cymene is p-cymene, C10H14) (chd is 1,3-cyclohexadiene, C6H8)", "note": "Its own record has doubts.", "ωB97M-V": -54.7, "PW6B95-D3(BJ)": -58.9, "PBE0-D3(BJ)": -63.6, "r²SCAN-D4": -88.9}, {"member": "Ru(cymene)(tmm) + OH → Ru(cyclo[C(C(CH3)2)CHCHC(CH3)CHCH])(tmm) + H2O (tmm is trimethylenemethane, C4H6) (cymene is p-cymene, C10H14)", "note": "Its own record has doubts.", "ωB97M-V": -28.6, "PW6B95-D3(BJ)": -39.6, "PBE0-D3(BJ)": -42.8, "r²SCAN-D4": -66.3}, {"member": "Ru(cymene)(tmm) + OH → Ru(cyclo[C(CH(CH2)(CH3))CHCHC(CH3)CHCH])(tmm) + H2O (tmm is trimethylenemethane, C4H6) (cymene is p-cymene, C10H14)", "ωB97M-V": -5.9, "PW6B95-D3(BJ)": -16.7, "PBE0-D3(BJ)": -17.5, "r²SCAN-D4": -29.5}, {"member": "Ru(cymene)(tmm) + OH → Ru(cyclo[C(CH(CH3)2)CHCHC(CH2)CHCH])(tmm) + H2O (tmm is trimethylenemethane, C4H6) (cymene is p-cymene, C10H14)", "note": "Its own record has doubts.", "ωB97M-V": -40.9, "PW6B95-D3(BJ)": -48.7, "PBE0-D3(BJ)": -50.2, "r²SCAN-D4": -73.8}, {"member": "Ru(dmbd)(CO)3 + OH → Ru(CH3C(CH2)C(CH2)CH2)(CO)3 + H2O (dmbd is 2,3-dimethylbutadiene, C6H10)", "note": "Its own record has doubts.", "ωB97M-V": -13.3, "PW6B95-D3(BJ)": -23.8, "PBE0-D3(BJ)": -32.4, "r²SCAN-D4": -64.3}, {"member": "Ru(dmpd)2 + OH → Ru(CH3C(CH2)CHC(CH2)CH2)(dmpd) + H2O (dmpd is 2,4-dimethylpentadienyl, C7H11)", "note": "Its own record has doubts.", "ωB97M-V": -23.6, "PW6B95-D3(BJ)": -14.8, "PBE0-D3(BJ)": -28.8, "r²SCAN-D4": -52.2}, {"member": "Sc(Me-amd)3 + OH → Sc(CH3NC(CH2)NCH3)(Me-amd)2 + H2O (Me-amd is N,N'-dimethylacetamidinate, C4H9N2)", "note": "Its own record has doubts.", "ωB97M-V": -18.2, "PW6B95-D3(BJ)": -24.7, "PBE0-D3(BJ)": -32.6, "r²SCAN-D4": -47.4}, {"member": "Sc(Me-amd)Cp2 + OH → Sc(CH3NC(CH2)NCH3)Cp2 + H2O (Me-amd is N,N'-dimethylacetamidinate, C4H9N2) (Cp is cyclopentadienyl, C5H5)", "ωB97M-V": -1.6, "PW6B95-D3(BJ)": -13.2, "PBE0-D3(BJ)": -16.7, "r²SCAN-D4": -33.0}, {"member": "Sc(MeCp)3 + OH → Sc(cyclo[C(CH2)CHCHCHCH])(MeCp)2 + H2O (MeCp is methylcyclopentadienyl, C6H7)", "note": "Its own record has doubts.", "ωB97M-V": -172.9, "PW6B95-D3(BJ)": -168.1, "PBE0-D3(BJ)": -183.8, "r²SCAN-D4": -203.1}, {"member": "Sc(N(CH3)2)3 + OH → Sc(CH3NCH2)(N(CH3)2)2 + H2O", "note": "Its own record has doubts.", "ωB97M-V": -215.6, "PW6B95-D3(BJ)": -217.1, "PBE0-D3(BJ)": -221.3, "r²SCAN-D4": -235.1}, {"member": "Sc(acac)3 + OH → Sc(CH3C(O)CHC(CH2)O)(acac)2 + H2O (acac is acetylacetonate, C5H7O2)", "note": "Its own record has doubts.", "ωB97M-V": -14.6, "PW6B95-D3(BJ)": -22.9, "PBE0-D3(BJ)": -29.1, "r²SCAN-D4": -44.3}, {"member": "Si(CH3)3(N(CH3)2) + OH → Si(CH2)(CH3)2(N(CH3)2) + H2O", "ωB97M-V": -7.3, "PW6B95-D3(BJ)": -15.0, "PBE0-D3(BJ)": -21.8, "r²SCAN-D4": -33.7}, {"member": "Si(CH3)4 + OH → Si(CH2)(CH3)3 + H2O", "ωB97M-V": 0.6, "PW6B95-D3(BJ)": -9.8, "PBE0-D3(BJ)": -14.2, "r²SCAN-D4": -25.8}, {"member": "Si(OCH3)4 + OH → Si(OCH2)(OCH3)3 + H2O", "note": "Its own record has doubts.", "ωB97M-V": -15.4, "PW6B95-D3(BJ)": -24.9, "PBE0-D3(BJ)": -30.8, "r²SCAN-D4": -43.3}, {"member": "SiCl(CH3)3 + OH → SiCl(CH2)(CH3)2 + H2O", "ωB97M-V": 0.1, "PW6B95-D3(BJ)": -9.3, "PBE0-D3(BJ)": -14.3, "r²SCAN-D4": -25.7}, {"member": "SiH(CH3)3 + OH → SiH(CH2)(CH3)2 + H2O", "ωB97M-V": 0.9, "PW6B95-D3(BJ)": -9.2, "PBE0-D3(BJ)": -13.8, "r²SCAN-D4": -25.3}, {"member": "SiH2(CH3)2 + OH → SiH2(CH2)(CH3) + H2O", "ωB97M-V": 3.5, "PW6B95-D3(BJ)": -6.1, "PBE0-D3(BJ)": -10.9, "r²SCAN-D4": -22.3}, {"member": "SiH3CH3 + OH → SiH3CH2 + H2O", "ωB97M-V": 5.3, "PW6B95-D3(BJ)": -4.8, "PBE0-D3(BJ)": -9.8, "r²SCAN-D4": -21.1}, {"member": "Sn(CH3)4 + OH → Sn(CH2)(CH3)3 + H2O", "ωB97M-V": 0.2, "PW6B95-D3(BJ)": -10.9, "PBE0-D3(BJ)": -15.3, "r²SCAN-D4": -27.4}, {"member": "Ta((CH3)3CN)(N(CH3)2)3 + OH → Ta(CH3C(CH2)(CH3)N)(N(CH3)2)3 + H2O", "note": "Its own record has doubts.", "ωB97M-V": -10.2, "PW6B95-D3(BJ)": -18.2, "PBE0-D3(BJ)": -25.2, "r²SCAN-D4": -38.6}, {"member": "Ta(CH3)3Cl2 + OH → Ta(CH2)(CH3)2Cl2 + H2O", "note": "Its own record has doubts.", "ωB97M-V": -34.6, "PW6B95-D3(BJ)": -33.6, "PBE0-D3(BJ)": -39.4, "r²SCAN-D4": -56.8}, {"member": "Ti(CH3)Cl3 + OH → Ti(CH2)Cl3 + H2O", "ωB97M-V": 5.7, "PW6B95-D3(BJ)": -4.9, "PBE0-D3(BJ)": -9.4, "r²SCAN-D4": -22.8}, {"member": "Ti(CH3CH(CH3)O)4 + OH → Ti(CH3CH(CH2)O)(CH3CH(CH3)O)3 + H2O", "note": "Its own record has doubts.", "ωB97M-V": -20.8, "PW6B95-D3(BJ)": -28.0, "PBE0-D3(BJ)": -36.2, "r²SCAN-D4": -49.1}, {"member": "Ti(N(CH3)2)2Cl2 + OH → Ti(CH3NCH2)(N(CH3)2)Cl2 + H2O", "note": "Its own record has doubts.", "ωB97M-V": -103.3, "PW6B95-D3(BJ)": -107.7, "PBE0-D3(BJ)": -109.3, "r²SCAN-D4": -124.9}, {"member": "W((CH3)3CN)2(N(CH3)2)2 + OH → W(CH3C(CH2)(CH3)N)((CH3)3CN)(N(CH3)2)2 + H2O", "note": "Its own record has doubts.", "ωB97M-V": -14.6, "PW6B95-D3(BJ)": -23.0, "PBE0-D3(BJ)": -28.8, "r²SCAN-D4": -41.9}, {"member": "W(CH3)6 + OH → W(CH2)(CH3)5 + H2O", "note": "Its own record has doubts.", "ωB97M-V": -8.6, "PW6B95-D3(BJ)": -19.6, "PBE0-D3(BJ)": -20.2, "r²SCAN-D4": -32.7}, {"member": "Zn(C2H5)2 + OH → Zn(C2H4)(C2H5) + H2O", "note": "Its own record has doubts.", "ωB97M-V": -92.1, "PW6B95-D3(BJ)": -99.0, "PBE0-D3(BJ)": -102.6, "r²SCAN-D4": -117.9}, {"member": "Zn(C2H5)2 + OH → Zn(CH3CH)(C2H5) + H2O", "note": "Its own record has doubts.", "ωB97M-V": -50.3, "PW6B95-D3(BJ)": -53.3, "PBE0-D3(BJ)": -60.9, "r²SCAN-D4": -77.4}, {"member": "Zn(CH3)2 + OH → Zn(CH2)(CH3) + H2O", "note": "Its own record has doubts.", "ωB97M-V": -17.5, "PW6B95-D3(BJ)": -19.0, "PBE0-D3(BJ)": -26.9, "r²SCAN-D4": -42.7}], "agreement": {"margin": 4.0, "all methods": {"on_each_member's_sign": {"agree": 111, "disagree": 6, "too_close_to_tell": 19}, "on_each_pair's_order": {"agree": 6977, "disagree": 532, "too_close_to_tell": 1671}}, "PW6B95-D3(BJ) against ωB97M-V": {"on_each_member's_sign": {"agree": 113, "disagree": 4, "too_close_to_tell": 19}, "on_each_pair's_order": {"agree": 7497, "disagree": 183, "too_close_to_tell": 1500}, "mean_difference": -7.79, "mean_absolute_difference_as_percent_of_the_mean_size": 27.4, "mean_absolute_difference_in_changes_between_members_as_percent_of_their_mean_size": 18.1}, "PBE0-D3(BJ) against ωB97M-V": {"on_each_member's_sign": {"agree": 114, "disagree": 4, "too_close_to_tell": 18}, "on_each_pair's_order": {"agree": 7567, "disagree": 128, "too_close_to_tell": 1485}, "mean_difference": -12.8, "mean_absolute_difference_as_percent_of_the_mean_size": 39.1, "mean_absolute_difference_in_changes_between_members_as_percent_of_their_mean_size": 15.0}, "r²SCAN-D4 against ωB97M-V": {"on_each_member's_sign": {"agree": 113, "disagree": 6, "too_close_to_tell": 17}, "on_each_pair's_order": {"agree": 7354, "disagree": 366, "too_close_to_tell": 1460}, "mean_difference": -31.6, "mean_absolute_difference_as_percent_of_the_mean_size": 95.1, "mean_absolute_difference_in_changes_between_members_as_percent_of_their_mean_size": 28.4}}}]}